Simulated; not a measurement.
{"series": "Thermal ALD on Ru(0001) with (CH3)2NNH2", "what_changes": "the metal's precursor", "about": "These values are gathered from the members' own records, and the series may have further members that aren't given here. A pair of members is compared in the methods that have both. The methods disagree on it if two put it in opposite orders, each by more than any stated margin, and it's otherwise too close to tell if one is within that margin. Signs are counted likewise. A percentage is null where the mean size is within the margin. Agreement between methods doesn't show that they're right.", "quantities": [{"quantity": "the lowest temperature at which the film grows, limited or not, in K", "methods_and_checks": ["Our own mean-field simulations of thermal ALD on one face of the film, every 25 °C from 50 to 650 °C, with rate constants from plane-wave DFT: rev-vdW-DF2's structures and vibrations, and each functional's single points. Doses are 10 Pa of the precursor for 2 s and 100 Pa of each co-reactant for 10 s. optB88-vdW is close kin to rev-vdW-DF2, and RPBE has no dispersion, which can give a molecule a false barrier to landing. The model has only the film's own surface and buries free carbon only where a quantity says so, so it can miss the decomposition that ends a real window. It assumes that by-products never return, so that an uphill cycle can run, that a dose of Si or B limits itself, and that just one layer of a compound film can react in a cycle, and mixes freely. It also assumes that H and a co-reactant's own species don't crowd the precursor's, though in DFT's layers they do. Many windows rest on that, so a note gives rev-vdW-DF2's value with shared crowding where it differs. Each cycle has its own list of steps, whose choice can change a carbon-bearing precursor's growth hundreds of times, and decide whether there is any. A full layer can jam, since a step's products need their whole size in it, which can give a false lack of growth. Growth can be very sensitive to those sizes: making one residue 7% smaller cut one cycle's a hundredfold, and giving fragments that differ only in H their own sizes, in place of one, moved some onsets by over 200 K, in several functionals alike. Growth counts as the film's where it's near its composition, the precursor doesn't go on depositing with its residues, and no one foreign solid stays favoured, with over one atom a nm² of its foreign elements on the face, through all the doses (in unlimited growth, the precursor's) of the last cycle, or of most of the last ones where they swing. One usually is after some dose, so a real film may be impure. Growth doesn't count as self-limited where a longer dose of the precursor, or of a co-reactant with Al or Zn, was found to raise the deposit steeply, to several layers. All four functionals put every checked deposition from a halide, a carbonyl or RuO4 too far uphill, by about half of its enthalpy's mean size, so a lack of growth, or etching, may be false even where they agree. This model missed our pass mark against published processes (70% of each outcome right, and temperatures within 50 K, better than guessing their median and 75% in order). So did an earlier version, whose cases guided its changes. It ran at its own doses, on flat faces, and is fitted to no case, but wasn't built blind to any. Growth counted, self-limited or not, at any temperature that the paper tried, unless one foreign solid stayed favoured. The figures are rev-vdW-DF2's. Its new cases are too few for a pass. Of 6 processes that grew the metal, it grew it in 3, but all of those are just old cases with one more dose. In 6 that grew an oxide or a nitride, it grew no metal, but nothing else either. For 7 precursors, its temperatures of decomposition were a mean 219 K from the published ones (42% of the absolute temperature; +162 K with its sign), or 120 K (23%; +40 K) if their carbon can become graphite, against 85 K for guessing their median. Many of the published ones are only upper bounds, and one is disputed. On the old cases, which are no test of the changes, it grew the metal in 19 of the 24 that did (RPBE in 4, and rev-vdW-DF2 in 2 if every adsorbate crowds every other), and wrongly in 3 of the 11 that didn't. It was off by 78 K (16%; +58 K) in 18 lowest reported temperatures of growth, against 47 K for guessing, and by 267 K (50%; +255 K) in 8 of decomposition, or 126 K (24%; +37 K) with graphite, against 86 K. Temperatures outside 50 to 650 °C count as those ends, and without graphite 9 of the 15 precursors didn't decompose below 650 °C. Most of the processes that grew the metal burn the ligands of Ru, Rh or Ir, and none confirms the model's growth from a chloride, or of a silicide or an aluminide. The model also missed our pass mark on published processes for Co, Cu, Ni, Pt, W and four nitrides, with no silicide or aluminide among them. They were listed beforehand, but the model was then changed after runs on closely related cycles, and a few weren't calculated. In rev-vdW-DF2 it grew the metal in 13 of 15 that did (7 if every adsorbate crowds every other, and 4 in RPBE), though two of those were only a Cu precursor's own decomposition. The count stayed at 13 until more of nitrogen's steps were added, which made it 14, but that came after these results had been seen, so the gain is no test. It grew the metal in just 2 of 12 more that had been set aside as poorer tests. It grew a conducting nitride in 2 of 10 that did, and only from 450 °C. Of 28 that gave an oxide, another nitride or nothing, it wrongly grew the conductor in 11 (4 with that crowding), and nothing in 14. With O₂ or O₃ as the only co-reactant, all 12 processes of Co, Cu, Ni and W really gave oxides, but it gave the metal in 7. It was off by a mean 122 K (23% of the absolute temperature; +89 K with its sign) in 11 lowest reported temperatures of growth, most of all on the nitrides, against 79 K for guessing their median. In 11 temperatures of decomposition, many only bounds and none on Cu or Ni, it was off by 264 K (51%; +264 K), or 135 K (26%; +84 K) with graphite, against 66 K. Those figures count as 650 °C the 2 that didn't grow below that, and the 7 that didn't decompose (1 with graphite)."], "members": [{"member": "Ru(C2H5)Cp(CO)2", "note": "None up to 923 K in rev-vdW-DF2, r²SCAN+rVV10 and optB88-vdW. With shared crowding, 823 K. The cycles already deposit from 723 K in rev-vdW-DF2 (solid C), 773 K in r²SCAN+rVV10 (solid C), 648 K in optB88-vdW (solid C) and 648 K in RPBE (solid C), and only the favouring of that solid keeps this from counting. How much of it would form wasn't calculated. The precursor's carbon has no sink in the model's main runs, so any that stays shuts the face, and limits the growth by assumption. A lack of deposition by the precursor alone, or a window's upper end, is therefore no sign that it's stable. In the other limit, if its carbon can also become graphite with no barrier, which may be too easy, the precursor alone first goes on depositing at 375 °C in rev-vdW-DF2. Only bare C atoms and chains become graphite, so any other fragments can jam the face, and delay that by over 100 K. At 350 °C in optB88-vdW, where no growth is given, Ru starts to deposit within 200 more cycles, though perhaps not as the pure film. A functional was run so long at one temperature at most, so growth may start late at others too.", "RPBE": 673.0}, {"member": "Ru(C6H6)(chd)", "note": "None up to 923 K in rev-vdW-DF2, r²SCAN+rVV10, optB88-vdW and RPBE. With shared crowding, 748 K. How much of it would form wasn't calculated. The precursor's carbon has no sink in the model's main runs, so any that stays shuts the face, and limits the growth by assumption. A lack of deposition by the precursor alone, or a window's upper end, is therefore no sign that it's stable. In the other limit, if its carbon can also become graphite with no barrier, which may be too easy, the precursor alone first goes on depositing at 50 °C in rev-vdW-DF2. Only bare C atoms and chains become graphite, so any other fragments can jam the face, and delay that by over 100 K."}, {"member": "Ru(C6H6)(tmm)", "note": "None up to 923 K in rev-vdW-DF2, r²SCAN+rVV10, optB88-vdW and RPBE. With shared crowding, 773 K. The cycles already deposit from 648 K in rev-vdW-DF2 (solid C), 723 K in r²SCAN+rVV10 (solid C) and 573 K in optB88-vdW (solid C), and only the favouring of that solid keeps this from counting. How much of it would form wasn't calculated. The precursor's carbon has no sink in the model's main runs, so any that stays shuts the face, and limits the growth by assumption. A lack of deposition by the precursor alone, or a window's upper end, is therefore no sign that it's stable. In the other limit, if its carbon can also become graphite with no barrier, which may be too easy, the precursor alone first goes on depositing at 275 °C in rev-vdW-DF2. Only bare C atoms and chains become graphite, so any other fragments can jam the face, and delay that by over 100 K. At 300 °C in optB88-vdW the cycles don't settle, but swing, and their mean is given. Such swings need the model's uniform layer, and may not be real."}, {"member": "Ru(CH2CHCH2)2(cod)", "note": "None up to 923 K in rev-vdW-DF2, r²SCAN+rVV10, optB88-vdW and RPBE. With shared crowding, 748 K. The cycles already deposit from 748 K in rev-vdW-DF2 (solid C), 798 K in r²SCAN+rVV10 (solid C) and 673 K in optB88-vdW (solid C), and only the favouring of that solid keeps this from counting. How much of it would form wasn't calculated. The precursor's carbon has no sink in the model's main runs, so any that stays shuts the face, and limits the growth by assumption. A lack of deposition by the precursor alone, or a window's upper end, is therefore no sign that it's stable. In the other limit, if its carbon can also become graphite with no barrier, which may be too easy, the precursor alone first goes on depositing at 350 °C in rev-vdW-DF2. Only bare C atoms and chains become graphite, so any other fragments can jam the face, and delay that by over 100 K."}, {"member": "Ru(CH2CHCHCH2)(CO)3", "note": "None up to 923 K in rev-vdW-DF2, r²SCAN+rVV10, optB88-vdW and RPBE. With shared crowding, 798 K. The cycles already deposit from 648 K in rev-vdW-DF2 (solid C), 723 K in r²SCAN+rVV10 (solid C), 573 K in optB88-vdW (solid C) and 848 K in RPBE (solid C), and only the favouring of that solid keeps this from counting. How much of it would form wasn't calculated. As the precursor lands, a ligand already lets go of much of its hold on the metal, so its binding includes that, and its first barriers aren't those of the whole molecule. Whether a search finds such a form is partly chance, and can make similar precursors' binding differ by over 2 eV. The precursor's carbon has no sink in the model's main runs, so any that stays shuts the face, and limits the growth by assumption. A lack of deposition by the precursor alone, or a window's upper end, is therefore no sign that it's stable. In the other limit, if its carbon can also become graphite with no barrier, which may be too easy, the precursor alone first goes on depositing at 250 °C in rev-vdW-DF2. Only bare C atoms and chains become graphite, so any other fragments can jam the face, and delay that by over 100 K."}, {"member": "Ru(CH2CHCHCH2)(PhEt)", "note": "None up to 923 K in rev-vdW-DF2, r²SCAN+rVV10 and optB88-vdW. With shared crowding, 723 K. How much of it would form wasn't calculated. As the precursor lands, a ligand already lets go of much of its hold on the metal, so its binding includes that, and its first barriers aren't those of the whole molecule. Whether a search finds such a form is partly chance, and can make similar precursors' binding differ by over 2 eV. The precursor's carbon has no sink in the model's main runs, so any that stays shuts the face, and limits the growth by assumption. A lack of deposition by the precursor alone, or a window's upper end, is therefore no sign that it's stable. In the other limit, if its carbon can also become graphite with no barrier, which may be too easy, the precursor alone first goes on depositing at 200 °C in rev-vdW-DF2. Only bare C atoms and chains become graphite, so any other fragments can jam the face, and delay that by over 100 K. At 400 °C in rev-vdW-DF2, where no growth is given, Ru starts to deposit within 200 more cycles, though perhaps not as the pure film. A functional was run so long at one temperature at most, so growth may start late at others too.", "RPBE": 673.0}, {"member": "Ru(CH3)Cp(CO)2", "note": "None up to 923 K in rev-vdW-DF2, r²SCAN+rVV10 and optB88-vdW. With shared crowding, 823 K. The cycles already deposit from 723 K in rev-vdW-DF2 (solid C), 773 K in r²SCAN+rVV10 (solid C) and 673 K in optB88-vdW (solid C), and only the favouring of that solid keeps this from counting. How much of it would form wasn't calculated. The precursor's carbon has no sink in the model's main runs, so any that stays shuts the face, and limits the growth by assumption. A lack of deposition by the precursor alone, or a window's upper end, is therefore no sign that it's stable. In the other limit, if its carbon can also become graphite with no barrier, which may be too easy, the precursor alone first goes on depositing at 400 °C in rev-vdW-DF2. Only bare C atoms and chains become graphite, so any other fragments can jam the face, and delay that by over 100 K. At 375 °C in optB88-vdW, where no growth is given, Ru starts to deposit within 200 more cycles, though perhaps not as the pure film. A functional was run so long at one temperature at most, so growth may start late at others too.", "RPBE": 723.0}, {"member": "Ru(CO)5", "note": "None up to 923 K in rev-vdW-DF2, r²SCAN+rVV10 and optB88-vdW. With shared crowding, 348 K. How much of it would form wasn't calculated. The precursor's carbon has no sink in the model's main runs, so any that stays shuts the face, and limits the growth by assumption. A lack of deposition by the precursor alone, or a window's upper end, is therefore no sign that it's stable. In the other limit, if its carbon can also become graphite with no barrier, which may be too easy, the precursor alone first goes on depositing at 75 °C in rev-vdW-DF2. Only bare C atoms and chains become graphite, so any other fragments can jam the face, and delay that by over 100 K.", "RPBE": 648.0}, {"member": "Ru(EtCp)(dmpd)", "note": "None up to 923 K in rev-vdW-DF2, r²SCAN+rVV10, optB88-vdW and RPBE. With shared crowding, 723 K. The cycles already deposit from 698 K in rev-vdW-DF2 (solid C), 773 K in r²SCAN+rVV10 (solid C) and 648 K in optB88-vdW (solid C), and only the favouring of that solid keeps this from counting. How much of it would form wasn't calculated. The precursor's carbon has no sink in the model's main runs, so any that stays shuts the face, and limits the growth by assumption. A lack of deposition by the precursor alone, or a window's upper end, is therefore no sign that it's stable. In the other limit, if its carbon can also become graphite with no barrier, which may be too easy, the precursor alone first goes on depositing at 250 °C in rev-vdW-DF2. Only bare C atoms and chains become graphite, so any other fragments can jam the face, and delay that by over 100 K."}, {"member": "Ru(EtCp)2", "note": "None up to 923 K in rev-vdW-DF2, r²SCAN+rVV10, optB88-vdW and RPBE. With shared crowding, 723 K. The cycles already deposit from 698 K in rev-vdW-DF2 (solid C) and 773 K in r²SCAN+rVV10 (solid C), and only the favouring of that solid keeps this from counting. How much of it would form wasn't calculated. The precursor's carbon has no sink in the model's main runs, so any that stays shuts the face, and limits the growth by assumption. A lack of deposition by the precursor alone, or a window's upper end, is therefore no sign that it's stable. In the other limit, if its carbon can also become graphite with no barrier, which may be too easy, the precursor alone first goes on depositing at 250 °C in rev-vdW-DF2. Only bare C atoms and chains become graphite, so any other fragments can jam the face, and delay that by over 100 K."}, {"member": "Ru(Me-amd)2(CO)2", "note": "None up to 923 K in rev-vdW-DF2, r²SCAN+rVV10, optB88-vdW and RPBE. With shared crowding, 673 K. How much of it would form wasn't calculated. As the precursor lands, a ligand already lets go of much of its hold on the metal, so its binding includes that, and its first barriers aren't those of the whole molecule. Whether a search finds such a form is partly chance, and can make similar precursors' binding differ by over 2 eV. The precursor's carbon has no sink in the model's main runs, so any that stays shuts the face, and limits the growth by assumption. A lack of deposition by the precursor alone, or a window's upper end, is therefore no sign that it's stable. In the other limit, if its carbon can also become graphite with no barrier, which may be too easy, the precursor alone first goes on depositing at 175 °C in rev-vdW-DF2. Only bare C atoms and chains become graphite, so any other fragments can jam the face, and delay that by over 100 K."}, {"member": "Ru(MeCp)2", "note": "None up to 923 K in rev-vdW-DF2, r²SCAN+rVV10, optB88-vdW and RPBE. With shared crowding, 723 K. The cycles already deposit from 723 K in rev-vdW-DF2 (solid C), 798 K in r²SCAN+rVV10 (solid C) and 898 K in optB88-vdW (solid C), and only the favouring of that solid keeps this from counting. How much of it would form wasn't calculated. The precursor's carbon has no sink in the model's main runs, so any that stays shuts the face, and limits the growth by assumption. A lack of deposition by the precursor alone, or a window's upper end, is therefore no sign that it's stable. In the other limit, if its carbon can also become graphite with no barrier, which may be too easy, the precursor alone first goes on depositing at 375 °C in rev-vdW-DF2. Only bare C atoms and chains become graphite, so any other fragments can jam the face, and delay that by over 100 K."}, {"member": "Ru(PF3)5", "note": "None up to 923 K in rev-vdW-DF2, r²SCAN+rVV10, optB88-vdW and RPBE."}, {"member": "Ru(PhEt)(chd)", "note": "None up to 923 K in rev-vdW-DF2, r²SCAN+rVV10, optB88-vdW and RPBE. With shared crowding, 723 K. The cycles already deposit from 698 K in rev-vdW-DF2 (solid C), 773 K in r²SCAN+rVV10 (solid C) and 648 K in optB88-vdW (solid C), and only the favouring of that solid keeps this from counting. How much of it would form wasn't calculated. The precursor's carbon has no sink in the model's main runs, so any that stays shuts the face, and limits the growth by assumption. A lack of deposition by the precursor alone, or a window's upper end, is therefore no sign that it's stable. In the other limit, if its carbon can also become graphite with no barrier, which may be too easy, the precursor alone first goes on depositing at 225 °C in rev-vdW-DF2. Only bare C atoms and chains become graphite, so any other fragments can jam the face, and delay that by over 100 K. At 400 °C in rev-vdW-DF2; 350 °C in optB88-vdW, where no growth is given, Ru starts to deposit within 200 more cycles, though perhaps not as the pure film. A functional was run so long at one temperature at most, so growth may start late at others too."}, {"member": "Ru(acac)2(CO)2", "note": "None up to 923 K in rev-vdW-DF2, r²SCAN+rVV10, optB88-vdW and RPBE. With shared crowding, 723 K. How much of it would form wasn't calculated. The precursor's carbon has no sink in the model's main runs, so any that stays shuts the face, and limits the growth by assumption. A lack of deposition by the precursor alone, or a window's upper end, is therefore no sign that it's stable. In the other limit, if its carbon can also become graphite with no barrier, which may be too easy, the precursor alone first goes on depositing at 175 °C in rev-vdW-DF2. Only bare C atoms and chains become graphite, so any other fragments can jam the face, and delay that by over 100 K."}, {"member": "Ru(acac)3", "note": "None up to 923 K in rev-vdW-DF2, r²SCAN+rVV10, optB88-vdW and RPBE. With shared crowding, 773 K. How much of it would form wasn't calculated. The precursor's carbon has no sink in the model's main runs, so any that stays shuts the face, and limits the growth by assumption. A lack of deposition by the precursor alone, or a window's upper end, is therefore no sign that it's stable. In the other limit, if its carbon can also become graphite with no barrier, which may be too easy, the precursor alone first goes on depositing at 175 °C in rev-vdW-DF2. Only bare C atoms and chains become graphite, so any other fragments can jam the face, and delay that by over 100 K."}, {"member": "Ru(chd)(CO)3", "note": "None up to 923 K in rev-vdW-DF2, r²SCAN+rVV10 and optB88-vdW. With shared crowding, 573 K. How much of it would form wasn't calculated. The precursor's carbon has no sink in the model's main runs, so any that stays shuts the face, and limits the growth by assumption. A lack of deposition by the precursor alone, or a window's upper end, is therefore no sign that it's stable. In the other limit, if its carbon can also become graphite with no barrier, which may be too easy, the precursor alone first goes on depositing at 100 °C in rev-vdW-DF2. Only bare C atoms and chains become graphite, so any other fragments can jam the face, and delay that by over 100 K.", "RPBE": 573.0}, {"member": "Ru(cod)(CO)3", "note": "None up to 923 K in rev-vdW-DF2, r²SCAN+rVV10 and optB88-vdW. With shared crowding, 823 K. The cycles already deposit from 698 K in rev-vdW-DF2 (solid C), 773 K in r²SCAN+rVV10 (solid C) and 673 K in optB88-vdW (solid C), and only the favouring of that solid keeps this from counting. How much of it would form wasn't calculated. The precursor's carbon has no sink in the model's main runs, so any that stays shuts the face, and limits the growth by assumption. A lack of deposition by the precursor alone, or a window's upper end, is therefore no sign that it's stable. In the other limit, if its carbon can also become graphite with no barrier, which may be too easy, the precursor alone first goes on depositing at 325 °C in rev-vdW-DF2. Only bare C atoms and chains become graphite, so any other fragments can jam the face, and delay that by over 100 K.", "RPBE": 848.0}, {"member": "Ru(cymene)(chd)", "note": "None up to 923 K in rev-vdW-DF2, r²SCAN+rVV10, optB88-vdW and RPBE. With shared crowding, 723 K. The cycles already deposit from 723 K in rev-vdW-DF2 (solid C), 798 K in r²SCAN+rVV10 (solid C) and 648 K in optB88-vdW (solid C), and only the favouring of that solid keeps this from counting. How much of it would form wasn't calculated. The precursor's carbon has no sink in the model's main runs, so any that stays shuts the face, and limits the growth by assumption. A lack of deposition by the precursor alone, or a window's upper end, is therefore no sign that it's stable. In the other limit, if its carbon can also become graphite with no barrier, which may be too easy, the precursor alone first goes on depositing at 250 °C in rev-vdW-DF2. Only bare C atoms and chains become graphite, so any other fragments can jam the face, and delay that by over 100 K."}, {"member": "Ru(cymene)(tmm)", "note": "None up to 923 K in rev-vdW-DF2, r²SCAN+rVV10, optB88-vdW and RPBE. With shared crowding, 723 K. How much of it would form wasn't calculated. The precursor's carbon has no sink in the model's main runs, so any that stays shuts the face, and limits the growth by assumption. A lack of deposition by the precursor alone, or a window's upper end, is therefore no sign that it's stable. In the other limit, if its carbon can also become graphite with no barrier, which may be too easy, the precursor alone first goes on depositing at 250 °C in rev-vdW-DF2. Only bare C atoms and chains become graphite, so any other fragments can jam the face, and delay that by over 100 K."}, {"member": "Ru(dmbd)(CO)3", "note": "None up to 923 K in rev-vdW-DF2, r²SCAN+rVV10 and optB88-vdW. With shared crowding, 723 K. The cycles already deposit from 598 K in rev-vdW-DF2 (solid C), 648 K in r²SCAN+rVV10 (solid C), 548 K in optB88-vdW (solid C) and 673 K in RPBE (solid C), and only the favouring of that solid keeps this from counting. How much of it would form wasn't calculated. The precursor's carbon has no sink in the model's main runs, so any that stays shuts the face, and limits the growth by assumption. A lack of deposition by the precursor alone, or a window's upper end, is therefore no sign that it's stable. In the other limit, if its carbon can also become graphite with no barrier, which may be too easy, the precursor alone first goes on depositing at 275 °C in rev-vdW-DF2. Only bare C atoms and chains become graphite, so any other fragments can jam the face, and delay that by over 100 K.", "RPBE": 698.0}, {"member": "Ru(dmpd)2", "note": "None up to 923 K in rev-vdW-DF2, r²SCAN+rVV10, optB88-vdW and RPBE. With shared crowding, 698 K. The cycles already deposit from 673 K in rev-vdW-DF2 (solid C), 723 K in r²SCAN+rVV10 (solid C) and 573 K in optB88-vdW (solid C), and only the favouring of that solid keeps this from counting. How much of it would form wasn't calculated. The precursor's carbon has no sink in the model's main runs, so any that stays shuts the face, and limits the growth by assumption. A lack of deposition by the precursor alone, or a window's upper end, is therefore no sign that it's stable. In the other limit, if its carbon can also become graphite with no barrier, which may be too easy, the precursor alone first goes on depositing at 200 °C in rev-vdW-DF2. Only bare C atoms and chains become graphite, so any other fragments can jam the face, and delay that by over 100 K."}, {"member": "Ru(hfac)2(CO)2", "note": "None up to 923 K in rev-vdW-DF2, r²SCAN+rVV10, optB88-vdW and RPBE. With shared crowding, 798 K. The cycles already deposit from 648 K in rev-vdW-DF2 (solid C), 673 K in r²SCAN+rVV10 (solid C) and 573 K in optB88-vdW (solid C), and only the favouring of that solid keeps this from counting. How much of it would form wasn't calculated. The precursor's carbon has no sink in the model's main runs, so any that stays shuts the face, and limits the growth by assumption. A lack of deposition by the precursor alone, or a window's upper end, is therefore no sign that it's stable. In the other limit, if its carbon can also become graphite with no barrier, which may be too easy, the precursor alone still stops up to 650 °C in rev-vdW-DF2. Other residues, or fragments that don't reach bare C, can still shut the face, so that is no sign of stability either."}, {"member": "Ru(tmm)(CO)3", "note": "None up to 923 K in rev-vdW-DF2, r²SCAN+rVV10 and optB88-vdW. How much of it would form wasn't calculated. The precursor's carbon has no sink in the model's main runs, so any that stays shuts the face, and limits the growth by assumption. A lack of deposition by the precursor alone, or a window's upper end, is therefore no sign that it's stable. In the other limit, if its carbon can also become graphite with no barrier, which may be too easy, the precursor alone first goes on depositing at 300 °C in rev-vdW-DF2. Only bare C atoms and chains become graphite, so any other fragments can jam the face, and delay that by over 100 K. At 225 °C in optB88-vdW the cycles don't settle, but swing, and their mean is given. Such swings need the model's uniform layer, and may not be real.", "RPBE": 723.0}, {"member": "Ru3(CO)12", "note": "None up to 923 K in rev-vdW-DF2, r²SCAN+rVV10 and optB88-vdW. With shared crowding, 548 K. How much of it would form wasn't calculated. The precursor's carbon has no sink in the model's main runs, so any that stays shuts the face, and limits the growth by assumption. A lack of deposition by the precursor alone, or a window's upper end, is therefore no sign that it's stable. In the other limit, if its carbon can also become graphite with no barrier, which may be too easy, the precursor alone first goes on depositing at 100 °C in rev-vdW-DF2. Only bare C atoms and chains become graphite, so any other fragments can jam the face, and delay that by over 100 K.", "RPBE": 648.0}, {"member": "RuCl4", "note": "RuCl3 (which is assumed to be as volatile as RuI3) leaves as fast as its vapour pressure in the model allows at 400 to 600 °C in rev-vdW-DF2; 350 to 600 °C in r²SCAN+rVV10; 425 to 625 °C in optB88-vdW. That rate is an upper bound, and the pressure can be several powers of ten off, so any etching, onset or end of growth there is unsure. Each functional takes free RuCl4 at its own lowest spin, with 0 unpaired electrons in rev-vdW-DF2, but 4 in r²SCAN+rVV10. On the face they all began from rev-vdW-DF2's spin, so one that favours another may bind it too weakly, by up to several tenths of an eV.", "rev-vdW-DF2": 498.0, "r²SCAN+rVV10": 548.0, "optB88-vdW": 498.0, "RPBE": 698.0}, {"member": "RuCp2", "note": "None up to 923 K in rev-vdW-DF2, r²SCAN+rVV10, optB88-vdW and RPBE. With shared crowding, 823 K. The cycles already deposit from 723 K in rev-vdW-DF2 (solid C), 773 K in r²SCAN+rVV10 (solid C) and 723 K in optB88-vdW (solid C), and only the favouring of that solid keeps this from counting. How much of it would form wasn't calculated. The precursor's carbon has no sink in the model's main runs, so any that stays shuts the face, and limits the growth by assumption. A lack of deposition by the precursor alone, or a window's upper end, is therefore no sign that it's stable. In the other limit, if its carbon can also become graphite with no barrier, which may be too easy, the precursor alone first goes on depositing at 375 °C in rev-vdW-DF2. Only bare C atoms and chains become graphite, so any other fragments can jam the face, and delay that by over 100 K."}, {"member": "RuF5", "note": "None up to 923 K in rev-vdW-DF2, r²SCAN+rVV10, optB88-vdW and RPBE. With shared crowding, 923 K. The cycles already deposit from 448 K in rev-vdW-DF2 (solid C), 898 K in r²SCAN+rVV10 (solid C) and 448 K in optB88-vdW (solid C), and only the favouring of that solid keeps this from counting. How much of it would form wasn't calculated. RuF4 (which is assumed to be as volatile as RhF4) leaves as fast as its vapour pressure in the model allows at 150 to 200 °C in optB88-vdW. That rate is an upper bound, and the pressure can be several powers of ten off, so any etching, onset or end of growth there is unsure. "}, {"member": "RuH2(PF3)4", "note": "None up to 923 K in RPBE. With shared crowding, 698 K. How much of it would form wasn't calculated.", "rev-vdW-DF2": 573.0, "r²SCAN+rVV10": 598.0, "optB88-vdW": 498.0}, {"member": "RuO4", "note": "None up to 923 K in r²SCAN+rVV10 and RPBE. With shared crowding, none. At 600 °C rev-vdW-DF2 favours solid RuO2 after RuO4, by 0.27 eV an atom; and C after (CH3)2NNH2, by 0.52 eV an atom. The model keeps such atoms on top, for another dose to remove, so a real film may be less pure, or that solid. RuO3 leaves as fast as its vapour pressure in the model allows at 425 to 650 °C in rev-vdW-DF2; 625 to 650 °C in r²SCAN+rVV10; 450 to 650 °C in optB88-vdW. That rate is an upper bound, and the pressure can be several powers of ten off, so any etching, onset or end of growth there is unsure. Up to 400 °C the film is etched as RuO3 in only some functionals (375 to 400 °C in RPBE), so that may be their error. At 375 °C that gas's vapour pressure is about 1e-7 Pa in rev-vdW-DF2, 1e-12 Pa in r²SCAN+rVV10, 1e-7 Pa in optB88-vdW and 1e4 Pa in RPBE.", "rev-vdW-DF2": 873.0, "optB88-vdW": 873.0}, {"member": "RuOF4", "note": "None up to 923 K in RPBE. At 600 °C rev-vdW-DF2 favours solid RuO2 after RuOF4, by 0.22 eV an atom; and C after (CH3)2NNH2, by 0.53 eV an atom. The model keeps such atoms on top, for another dose to remove, so a real film may be less pure, or that solid. RuF4 (which is assumed to be as volatile as RhF4) leaves as fast as its vapour pressure in the model allows at 100 °C in rev-vdW-DF2; 150 to 175 °C in r²SCAN+rVV10. That rate is an upper bound, and the pressure can be several powers of ten off, so any etching, onset or end of growth there is unsure. Up to 400 °C the film is etched as RuOF3 (which is assumed to be as volatile as MoOF3) in only some functionals (350 to 400 °C in RPBE), so that may be their error.", "rev-vdW-DF2": 873.0, "r²SCAN+rVV10": 873.0, "optB88-vdW": 848.0}, {"member": "[RuCl2(CO)3]2", "note": "With shared crowding, 573 K. The precursor's carbon has no sink in the model's main runs, so any that stays shuts the face, and limits the growth by assumption. A lack of deposition by the precursor alone, or a window's upper end, is therefore no sign that it's stable. In the other limit, if its carbon can also become graphite with no barrier, which may be too easy, the precursor alone first goes on depositing at 300 °C in rev-vdW-DF2. Only bare C atoms and chains become graphite, so any other fragments can jam the face, and delay that by over 100 K. RuCl3 (which is assumed to be as volatile as RuI3) leaves as fast as its vapour pressure in the model allows at 425 to 475 °C in rev-vdW-DF2; 375 to 550 °C in r²SCAN+rVV10; 425 to 525 °C in optB88-vdW. That rate is an upper bound, and the pressure can be several powers of ten off, so any etching, onset or end of growth there is unsure.", "rev-vdW-DF2": 548.0, "optB88-vdW": 573.0}]}, {"quantity": "the lowest temperature at which the precursor by itself goes on depositing its metal, or a carbide, nitride, oxide or phosphide of it, in K", "methods_and_checks": ["Our own mean-field simulations of thermal ALD on one face of the film, every 25 °C from 50 to 650 °C, with rate constants from plane-wave DFT: rev-vdW-DF2's structures and vibrations, and each functional's single points. Doses are 10 Pa of the precursor for 2 s and 100 Pa of each co-reactant for 10 s. optB88-vdW is close kin to rev-vdW-DF2, and RPBE has no dispersion, which can give a molecule a false barrier to landing. The model has only the film's own surface and buries free carbon only where a quantity says so, so it can miss the decomposition that ends a real window. It assumes that by-products never return, so that an uphill cycle can run, that a dose of Si or B limits itself, and that just one layer of a compound film can react in a cycle, and mixes freely. It also assumes that H and a co-reactant's own species don't crowd the precursor's, though in DFT's layers they do. Many windows rest on that, so a note gives rev-vdW-DF2's value with shared crowding where it differs. Each cycle has its own list of steps, whose choice can change a carbon-bearing precursor's growth hundreds of times, and decide whether there is any. A full layer can jam, since a step's products need their whole size in it, which can give a false lack of growth. Growth can be very sensitive to those sizes: making one residue 7% smaller cut one cycle's a hundredfold, and giving fragments that differ only in H their own sizes, in place of one, moved some onsets by over 200 K, in several functionals alike. Growth counts as the film's where it's near its composition, the precursor doesn't go on depositing with its residues, and no one foreign solid stays favoured, with over one atom a nm² of its foreign elements on the face, through all the doses (in unlimited growth, the precursor's) of the last cycle, or of most of the last ones where they swing. One usually is after some dose, so a real film may be impure. Growth doesn't count as self-limited where a longer dose of the precursor, or of a co-reactant with Al or Zn, was found to raise the deposit steeply, to several layers. All four functionals put every checked deposition from a halide, a carbonyl or RuO4 too far uphill, by about half of its enthalpy's mean size, so a lack of growth, or etching, may be false even where they agree. This model missed our pass mark against published processes (70% of each outcome right, and temperatures within 50 K, better than guessing their median and 75% in order). So did an earlier version, whose cases guided its changes. It ran at its own doses, on flat faces, and is fitted to no case, but wasn't built blind to any. Growth counted, self-limited or not, at any temperature that the paper tried, unless one foreign solid stayed favoured. The figures are rev-vdW-DF2's. Its new cases are too few for a pass. Of 6 processes that grew the metal, it grew it in 3, but all of those are just old cases with one more dose. In 6 that grew an oxide or a nitride, it grew no metal, but nothing else either. For 7 precursors, its temperatures of decomposition were a mean 219 K from the published ones (42% of the absolute temperature; +162 K with its sign), or 120 K (23%; +40 K) if their carbon can become graphite, against 85 K for guessing their median. Many of the published ones are only upper bounds, and one is disputed. On the old cases, which are no test of the changes, it grew the metal in 19 of the 24 that did (RPBE in 4, and rev-vdW-DF2 in 2 if every adsorbate crowds every other), and wrongly in 3 of the 11 that didn't. It was off by 78 K (16%; +58 K) in 18 lowest reported temperatures of growth, against 47 K for guessing, and by 267 K (50%; +255 K) in 8 of decomposition, or 126 K (24%; +37 K) with graphite, against 86 K. Temperatures outside 50 to 650 °C count as those ends, and without graphite 9 of the 15 precursors didn't decompose below 650 °C. Most of the processes that grew the metal burn the ligands of Ru, Rh or Ir, and none confirms the model's growth from a chloride, or of a silicide or an aluminide. The model also missed our pass mark on published processes for Co, Cu, Ni, Pt, W and four nitrides, with no silicide or aluminide among them. They were listed beforehand, but the model was then changed after runs on closely related cycles, and a few weren't calculated. In rev-vdW-DF2 it grew the metal in 13 of 15 that did (7 if every adsorbate crowds every other, and 4 in RPBE), though two of those were only a Cu precursor's own decomposition. The count stayed at 13 until more of nitrogen's steps were added, which made it 14, but that came after these results had been seen, so the gain is no test. It grew the metal in just 2 of 12 more that had been set aside as poorer tests. It grew a conducting nitride in 2 of 10 that did, and only from 450 °C. Of 28 that gave an oxide, another nitride or nothing, it wrongly grew the conductor in 11 (4 with that crowding), and nothing in 14. With O₂ or O₃ as the only co-reactant, all 12 processes of Co, Cu, Ni and W really gave oxides, but it gave the metal in 7. It was off by a mean 122 K (23% of the absolute temperature; +89 K with its sign) in 11 lowest reported temperatures of growth, most of all on the nitrides, against 79 K for guessing their median. In 11 temperatures of decomposition, many only bounds and none on Cu or Ni, it was off by 264 K (51%; +264 K), or 135 K (26%; +84 K) with graphite, against 66 K. Those figures count as 650 °C the 2 that didn't grow below that, and the 7 that didn't decompose (1 with graphite)."], "members": [{"member": "Ru(C2H5)Cp(CO)2", "note": "No temperature can be given in rev-vdW-DF2, r²SCAN+rVV10, optB88-vdW and RPBE. The precursor's carbon has no sink in the model's main runs, so any that stays shuts the face, and limits the growth by assumption. A lack of deposition by the precursor alone, or a window's upper end, is therefore no sign that it's stable. In the other limit, if its carbon can also become graphite with no barrier, which may be too easy, the precursor alone first goes on depositing at 375 °C in rev-vdW-DF2. Only bare C atoms and chains become graphite, so any other fragments can jam the face, and delay that by over 100 K."}, {"member": "Ru(C6H6)(chd)", "note": "No temperature can be given in RPBE. Perhaps lower in rev-vdW-DF2, r²SCAN+rVV10 and optB88-vdW. The precursor's carbon has no sink in the model's main runs, so any that stays shuts the face, and limits the growth by assumption. A lack of deposition by the precursor alone, or a window's upper end, is therefore no sign that it's stable. In the other limit, if its carbon can also become graphite with no barrier, which may be too easy, the precursor alone first goes on depositing at 50 °C in rev-vdW-DF2. Only bare C atoms and chains become graphite, so any other fragments can jam the face, and delay that by over 100 K."}, {"member": "Ru(C6H6)(tmm)", "note": "No temperature can be given in rev-vdW-DF2, r²SCAN+rVV10, optB88-vdW and RPBE. The precursor's carbon has no sink in the model's main runs, so any that stays shuts the face, and limits the growth by assumption. A lack of deposition by the precursor alone, or a window's upper end, is therefore no sign that it's stable. In the other limit, if its carbon can also become graphite with no barrier, which may be too easy, the precursor alone first goes on depositing at 275 °C in rev-vdW-DF2. Only bare C atoms and chains become graphite, so any other fragments can jam the face, and delay that by over 100 K."}, {"member": "Ru(CH2CHCH2)2(cod)", "note": "No temperature can be given in rev-vdW-DF2, r²SCAN+rVV10, optB88-vdW and RPBE. The precursor's carbon has no sink in the model's main runs, so any that stays shuts the face, and limits the growth by assumption. A lack of deposition by the precursor alone, or a window's upper end, is therefore no sign that it's stable. In the other limit, if its carbon can also become graphite with no barrier, which may be too easy, the precursor alone first goes on depositing at 350 °C in rev-vdW-DF2. Only bare C atoms and chains become graphite, so any other fragments can jam the face, and delay that by over 100 K."}, {"member": "Ru(CH2CHCHCH2)(CO)3", "note": "No temperature can be given in r²SCAN+rVV10 and RPBE. With shared crowding, 873 K. As the precursor lands, a ligand already lets go of much of its hold on the metal, so its binding includes that, and its first barriers aren't those of the whole molecule. Whether a search finds such a form is partly chance, and can make similar precursors' binding differ by over 2 eV. The precursor's carbon has no sink in the model's main runs, so any that stays shuts the face, and limits the growth by assumption. A lack of deposition by the precursor alone, or a window's upper end, is therefore no sign that it's stable. In the other limit, if its carbon can also become graphite with no barrier, which may be too easy, the precursor alone first goes on depositing at 250 °C in rev-vdW-DF2. Only bare C atoms and chains become graphite, so any other fragments can jam the face, and delay that by over 100 K.", "rev-vdW-DF2": 898.0, "optB88-vdW": 848.0}, {"member": "Ru(CH2CHCHCH2)(PhEt)", "note": "No temperature can be given in rev-vdW-DF2, r²SCAN+rVV10, optB88-vdW and RPBE. As the precursor lands, a ligand already lets go of much of its hold on the metal, so its binding includes that, and its first barriers aren't those of the whole molecule. Whether a search finds such a form is partly chance, and can make similar precursors' binding differ by over 2 eV. The precursor's carbon has no sink in the model's main runs, so any that stays shuts the face, and limits the growth by assumption. A lack of deposition by the precursor alone, or a window's upper end, is therefore no sign that it's stable. In the other limit, if its carbon can also become graphite with no barrier, which may be too easy, the precursor alone first goes on depositing at 200 °C in rev-vdW-DF2. Only bare C atoms and chains become graphite, so any other fragments can jam the face, and delay that by over 100 K."}, {"member": "Ru(CH3)Cp(CO)2", "note": "No temperature can be given in rev-vdW-DF2, r²SCAN+rVV10, optB88-vdW and RPBE. The precursor's carbon has no sink in the model's main runs, so any that stays shuts the face, and limits the growth by assumption. A lack of deposition by the precursor alone, or a window's upper end, is therefore no sign that it's stable. In the other limit, if its carbon can also become graphite with no barrier, which may be too easy, the precursor alone first goes on depositing at 400 °C in rev-vdW-DF2. Only bare C atoms and chains become graphite, so any other fragments can jam the face, and delay that by over 100 K."}, {"member": "Ru(CO)5", "note": "Perhaps lower in optB88-vdW and RPBE. The precursor's carbon has no sink in the model's main runs, so any that stays shuts the face, and limits the growth by assumption. A lack of deposition by the precursor alone, or a window's upper end, is therefore no sign that it's stable. In the other limit, if its carbon can also become graphite with no barrier, which may be too easy, the precursor alone first goes on depositing at 75 °C in rev-vdW-DF2. Only bare C atoms and chains become graphite, so any other fragments can jam the face, and delay that by over 100 K.", "rev-vdW-DF2": 348.0, "r²SCAN+rVV10": 398.0}, {"member": "Ru(EtCp)(dmpd)", "note": "No temperature can be given in rev-vdW-DF2, r²SCAN+rVV10, optB88-vdW and RPBE. The precursor's carbon has no sink in the model's main runs, so any that stays shuts the face, and limits the growth by assumption. A lack of deposition by the precursor alone, or a window's upper end, is therefore no sign that it's stable. In the other limit, if its carbon can also become graphite with no barrier, which may be too easy, the precursor alone first goes on depositing at 250 °C in rev-vdW-DF2. Only bare C atoms and chains become graphite, so any other fragments can jam the face, and delay that by over 100 K."}, {"member": "Ru(EtCp)2", "note": "No temperature can be given in rev-vdW-DF2, r²SCAN+rVV10, optB88-vdW and RPBE. The precursor's carbon has no sink in the model's main runs, so any that stays shuts the face, and limits the growth by assumption. A lack of deposition by the precursor alone, or a window's upper end, is therefore no sign that it's stable. In the other limit, if its carbon can also become graphite with no barrier, which may be too easy, the precursor alone first goes on depositing at 250 °C in rev-vdW-DF2. Only bare C atoms and chains become graphite, so any other fragments can jam the face, and delay that by over 100 K."}, {"member": "Ru(Me-amd)2(CO)2", "note": "No temperature can be given in rev-vdW-DF2, r²SCAN+rVV10, optB88-vdW and RPBE. As the precursor lands, a ligand already lets go of much of its hold on the metal, so its binding includes that, and its first barriers aren't those of the whole molecule. Whether a search finds such a form is partly chance, and can make similar precursors' binding differ by over 2 eV. The precursor's carbon has no sink in the model's main runs, so any that stays shuts the face, and limits the growth by assumption. A lack of deposition by the precursor alone, or a window's upper end, is therefore no sign that it's stable. In the other limit, if its carbon can also become graphite with no barrier, which may be too easy, the precursor alone first goes on depositing at 175 °C in rev-vdW-DF2. Only bare C atoms and chains become graphite, so any other fragments can jam the face, and delay that by over 100 K."}, {"member": "Ru(MeCp)2", "note": "No temperature can be given in rev-vdW-DF2, r²SCAN+rVV10, optB88-vdW and RPBE. The precursor's carbon has no sink in the model's main runs, so any that stays shuts the face, and limits the growth by assumption. A lack of deposition by the precursor alone, or a window's upper end, is therefore no sign that it's stable. In the other limit, if its carbon can also become graphite with no barrier, which may be too easy, the precursor alone first goes on depositing at 375 °C in rev-vdW-DF2. Only bare C atoms and chains become graphite, so any other fragments can jam the face, and delay that by over 100 K."}, {"member": "Ru(PF3)5", "note": "None up to 923 K in rev-vdW-DF2 and RPBE.", "r²SCAN+rVV10": 748.0, "optB88-vdW": 648.0}, {"member": "Ru(PhEt)(chd)", "note": "No temperature can be given in rev-vdW-DF2, r²SCAN+rVV10 and RPBE. The precursor's carbon has no sink in the model's main runs, so any that stays shuts the face, and limits the growth by assumption. A lack of deposition by the precursor alone, or a window's upper end, is therefore no sign that it's stable. In the other limit, if its carbon can also become graphite with no barrier, which may be too easy, the precursor alone first goes on depositing at 225 °C in rev-vdW-DF2. Only bare C atoms and chains become graphite, so any other fragments can jam the face, and delay that by over 100 K.", "optB88-vdW": 773.0}, {"member": "Ru(acac)2(CO)2", "note": "No temperature can be given in rev-vdW-DF2, r²SCAN+rVV10, optB88-vdW and RPBE. The precursor's carbon has no sink in the model's main runs, so any that stays shuts the face, and limits the growth by assumption. A lack of deposition by the precursor alone, or a window's upper end, is therefore no sign that it's stable. In the other limit, if its carbon can also become graphite with no barrier, which may be too easy, the precursor alone first goes on depositing at 175 °C in rev-vdW-DF2. Only bare C atoms and chains become graphite, so any other fragments can jam the face, and delay that by over 100 K."}, {"member": "Ru(acac)3", "note": "No temperature can be given in rev-vdW-DF2, r²SCAN+rVV10, optB88-vdW and RPBE. The precursor's carbon has no sink in the model's main runs, so any that stays shuts the face, and limits the growth by assumption. A lack of deposition by the precursor alone, or a window's upper end, is therefore no sign that it's stable. In the other limit, if its carbon can also become graphite with no barrier, which may be too easy, the precursor alone first goes on depositing at 175 °C in rev-vdW-DF2. Only bare C atoms and chains become graphite, so any other fragments can jam the face, and delay that by over 100 K."}, {"member": "Ru(chd)(CO)3", "note": "The precursor's carbon has no sink in the model's main runs, so any that stays shuts the face, and limits the growth by assumption. A lack of deposition by the precursor alone, or a window's upper end, is therefore no sign that it's stable. In the other limit, if its carbon can also become graphite with no barrier, which may be too easy, the precursor alone first goes on depositing at 100 °C in rev-vdW-DF2. Only bare C atoms and chains become graphite, so any other fragments can jam the face, and delay that by over 100 K.", "optB88-vdW": 348.0}, {"member": "Ru(cod)(CO)3", "note": "No temperature can be given in rev-vdW-DF2, r²SCAN+rVV10 and RPBE. The precursor's carbon has no sink in the model's main runs, so any that stays shuts the face, and limits the growth by assumption. A lack of deposition by the precursor alone, or a window's upper end, is therefore no sign that it's stable. In the other limit, if its carbon can also become graphite with no barrier, which may be too easy, the precursor alone first goes on depositing at 325 °C in rev-vdW-DF2. Only bare C atoms and chains become graphite, so any other fragments can jam the face, and delay that by over 100 K.", "optB88-vdW": 923.0}, {"member": "Ru(cymene)(chd)", "note": "No temperature can be given in rev-vdW-DF2, r²SCAN+rVV10, optB88-vdW and RPBE. The precursor's carbon has no sink in the model's main runs, so any that stays shuts the face, and limits the growth by assumption. A lack of deposition by the precursor alone, or a window's upper end, is therefore no sign that it's stable. In the other limit, if its carbon can also become graphite with no barrier, which may be too easy, the precursor alone first goes on depositing at 250 °C in rev-vdW-DF2. Only bare C atoms and chains become graphite, so any other fragments can jam the face, and delay that by over 100 K."}, {"member": "Ru(cymene)(tmm)", "note": "No temperature can be given in rev-vdW-DF2, r²SCAN+rVV10, optB88-vdW and RPBE. The precursor's carbon has no sink in the model's main runs, so any that stays shuts the face, and limits the growth by assumption. A lack of deposition by the precursor alone, or a window's upper end, is therefore no sign that it's stable. In the other limit, if its carbon can also become graphite with no barrier, which may be too easy, the precursor alone first goes on depositing at 250 °C in rev-vdW-DF2. Only bare C atoms and chains become graphite, so any other fragments can jam the face, and delay that by over 100 K."}, {"member": "Ru(dmbd)(CO)3", "note": "No temperature can be given in RPBE. With shared crowding, 673 K. The precursor's carbon has no sink in the model's main runs, so any that stays shuts the face, and limits the growth by assumption. A lack of deposition by the precursor alone, or a window's upper end, is therefore no sign that it's stable. In the other limit, if its carbon can also become graphite with no barrier, which may be too easy, the precursor alone first goes on depositing at 275 °C in rev-vdW-DF2. Only bare C atoms and chains become graphite, so any other fragments can jam the face, and delay that by over 100 K.", "rev-vdW-DF2": 698.0, "r²SCAN+rVV10": 723.0, "optB88-vdW": 673.0}, {"member": "Ru(dmpd)2", "note": "No temperature can be given in rev-vdW-DF2, r²SCAN+rVV10, optB88-vdW and RPBE. The precursor's carbon has no sink in the model's main runs, so any that stays shuts the face, and limits the growth by assumption. A lack of deposition by the precursor alone, or a window's upper end, is therefore no sign that it's stable. In the other limit, if its carbon can also become graphite with no barrier, which may be too easy, the precursor alone first goes on depositing at 200 °C in rev-vdW-DF2. Only bare C atoms and chains become graphite, so any other fragments can jam the face, and delay that by over 100 K."}, {"member": "Ru(hfac)2(CO)2", "note": "No temperature can be given in rev-vdW-DF2, r²SCAN+rVV10, optB88-vdW and RPBE. The precursor's carbon has no sink in the model's main runs, so any that stays shuts the face, and limits the growth by assumption. A lack of deposition by the precursor alone, or a window's upper end, is therefore no sign that it's stable. In the other limit, if its carbon can also become graphite with no barrier, which may be too easy, the precursor alone still stops up to 650 °C in rev-vdW-DF2. Other residues, or fragments that don't reach bare C, can still shut the face, so that is no sign of stability either."}, {"member": "Ru(tmm)(CO)3", "note": "No temperature can be given in RPBE. With shared crowding, 598 K. The precursor's carbon has no sink in the model's main runs, so any that stays shuts the face, and limits the growth by assumption. A lack of deposition by the precursor alone, or a window's upper end, is therefore no sign that it's stable. In the other limit, if its carbon can also become graphite with no barrier, which may be too easy, the precursor alone first goes on depositing at 300 °C in rev-vdW-DF2. Only bare C atoms and chains become graphite, so any other fragments can jam the face, and delay that by over 100 K.", "r²SCAN+rVV10": 648.0, "optB88-vdW": 598.0}, {"member": "Ru3(CO)12", "note": "Perhaps lower in RPBE. The precursor's carbon has no sink in the model's main runs, so any that stays shuts the face, and limits the growth by assumption. A lack of deposition by the precursor alone, or a window's upper end, is therefore no sign that it's stable. In the other limit, if its carbon can also become graphite with no barrier, which may be too easy, the precursor alone first goes on depositing at 100 °C in rev-vdW-DF2. Only bare C atoms and chains become graphite, so any other fragments can jam the face, and delay that by over 100 K.", "r²SCAN+rVV10": 398.0, "optB88-vdW": 348.0}, {"member": "RuCl4", "note": "RuCl3 (which is assumed to be as volatile as RuI3) leaves as fast as its vapour pressure in the model allows at 400 to 575 °C in rev-vdW-DF2; 350 to 600 °C in r²SCAN+rVV10; 425 to 625 °C in optB88-vdW. That rate is an upper bound, and the pressure can be several powers of ten off, so any etching, onset or end of growth there is unsure. Each functional takes free RuCl4 at its own lowest spin, with 0 unpaired electrons in rev-vdW-DF2, but 4 in r²SCAN+rVV10. On the face they all began from rev-vdW-DF2's spin, so one that favours another may bind it too weakly, by up to several tenths of an eV.", "rev-vdW-DF2": 498.0, "r²SCAN+rVV10": 573.0, "optB88-vdW": 498.0, "RPBE": 698.0}, {"member": "RuCp2", "note": "No temperature can be given in rev-vdW-DF2, r²SCAN+rVV10, optB88-vdW and RPBE. The precursor's carbon has no sink in the model's main runs, so any that stays shuts the face, and limits the growth by assumption. A lack of deposition by the precursor alone, or a window's upper end, is therefore no sign that it's stable. In the other limit, if its carbon can also become graphite with no barrier, which may be too easy, the precursor alone first goes on depositing at 375 °C in rev-vdW-DF2. Only bare C atoms and chains become graphite, so any other fragments can jam the face, and delay that by over 100 K."}, {"member": "RuF5", "note": "None up to 923 K in rev-vdW-DF2, r²SCAN+rVV10, optB88-vdW and RPBE. RuF4 (which is assumed to be as volatile as RhF4) leaves as fast as its vapour pressure in the model allows at 150 °C in optB88-vdW. That rate is an upper bound, and the pressure can be several powers of ten off, so any etching, onset or end of growth there is unsure."}, {"member": "RuH2(PF3)4", "note": "None up to 923 K in RPBE. Perhaps lower in rev-vdW-DF2, r²SCAN+rVV10 and optB88-vdW."}, {"member": "RuO4", "note": "None up to 923 K in rev-vdW-DF2 and RPBE. RuO3 leaves as fast as its vapour pressure in the model allows at 425 to 650 °C in rev-vdW-DF2; 625 to 650 °C in r²SCAN+rVV10; 450 to 650 °C in optB88-vdW. That rate is an upper bound, and the pressure can be several powers of ten off, so any etching, onset or end of growth there is unsure.", "r²SCAN+rVV10": 823.0, "optB88-vdW": 898.0}, {"member": "RuOF4", "note": "None up to 923 K in rev-vdW-DF2, r²SCAN+rVV10, optB88-vdW and RPBE. RuF4 (which is assumed to be as volatile as RhF4) leaves as fast as its vapour pressure in the model allows at 100 °C in rev-vdW-DF2; 175 °C in r²SCAN+rVV10. That rate is an upper bound, and the pressure can be several powers of ten off, so any etching, onset or end of growth there is unsure."}, {"member": "[RuCl2(CO)3]2", "note": "The precursor's carbon has no sink in the model's main runs, so any that stays shuts the face, and limits the growth by assumption. A lack of deposition by the precursor alone, or a window's upper end, is therefore no sign that it's stable. In the other limit, if its carbon can also become graphite with no barrier, which may be too easy, the precursor alone first goes on depositing at 300 °C in rev-vdW-DF2. Only bare C atoms and chains become graphite, so any other fragments can jam the face, and delay that by over 100 K. RuCl3 (which is assumed to be as volatile as RuI3) leaves as fast as its vapour pressure in the model allows at 425 to 475 °C in rev-vdW-DF2; 375 to 550 °C in r²SCAN+rVV10; 425 to 525 °C in optB88-vdW. That rate is an upper bound, and the pressure can be several powers of ten off, so any etching, onset or end of growth there is unsure.", "rev-vdW-DF2": 573.0, "optB88-vdW": 598.0}]}, {"quantity": "the lowest temperature at which one dose of the precursor by itself leaves a C atom a nm² in broken ligands, in K", "methods_and_checks": ["Our own mean-field simulations of thermal ALD on one face of the film, every 25 °C from 50 to 650 °C, with rate constants from plane-wave DFT: rev-vdW-DF2's structures and vibrations, and each functional's single points. Doses are 10 Pa of the precursor for 2 s and 100 Pa of each co-reactant for 10 s. optB88-vdW is close kin to rev-vdW-DF2, and RPBE has no dispersion, which can give a molecule a false barrier to landing. The model has only the film's own surface and buries free carbon only where a quantity says so, so it can miss the decomposition that ends a real window. It assumes that by-products never return, so that an uphill cycle can run, that a dose of Si or B limits itself, and that just one layer of a compound film can react in a cycle, and mixes freely. It also assumes that H and a co-reactant's own species don't crowd the precursor's, though in DFT's layers they do. Many windows rest on that, so a note gives rev-vdW-DF2's value with shared crowding where it differs. Each cycle has its own list of steps, whose choice can change a carbon-bearing precursor's growth hundreds of times, and decide whether there is any. A full layer can jam, since a step's products need their whole size in it, which can give a false lack of growth. Growth can be very sensitive to those sizes: making one residue 7% smaller cut one cycle's a hundredfold, and giving fragments that differ only in H their own sizes, in place of one, moved some onsets by over 200 K, in several functionals alike. Growth counts as the film's where it's near its composition, the precursor doesn't go on depositing with its residues, and no one foreign solid stays favoured, with over one atom a nm² of its foreign elements on the face, through all the doses (in unlimited growth, the precursor's) of the last cycle, or of most of the last ones where they swing. One usually is after some dose, so a real film may be impure. Growth doesn't count as self-limited where a longer dose of the precursor, or of a co-reactant with Al or Zn, was found to raise the deposit steeply, to several layers. All four functionals put every checked deposition from a halide, a carbonyl or RuO4 too far uphill, by about half of its enthalpy's mean size, so a lack of growth, or etching, may be false even where they agree. This model missed our pass mark against published processes (70% of each outcome right, and temperatures within 50 K, better than guessing their median and 75% in order). So did an earlier version, whose cases guided its changes. It ran at its own doses, on flat faces, and is fitted to no case, but wasn't built blind to any. Growth counted, self-limited or not, at any temperature that the paper tried, unless one foreign solid stayed favoured. The figures are rev-vdW-DF2's. Its new cases are too few for a pass. Of 6 processes that grew the metal, it grew it in 3, but all of those are just old cases with one more dose. In 6 that grew an oxide or a nitride, it grew no metal, but nothing else either. For 7 precursors, its temperatures of decomposition were a mean 219 K from the published ones (42% of the absolute temperature; +162 K with its sign), or 120 K (23%; +40 K) if their carbon can become graphite, against 85 K for guessing their median. Many of the published ones are only upper bounds, and one is disputed. On the old cases, which are no test of the changes, it grew the metal in 19 of the 24 that did (RPBE in 4, and rev-vdW-DF2 in 2 if every adsorbate crowds every other), and wrongly in 3 of the 11 that didn't. It was off by 78 K (16%; +58 K) in 18 lowest reported temperatures of growth, against 47 K for guessing, and by 267 K (50%; +255 K) in 8 of decomposition, or 126 K (24%; +37 K) with graphite, against 86 K. Temperatures outside 50 to 650 °C count as those ends, and without graphite 9 of the 15 precursors didn't decompose below 650 °C. Most of the processes that grew the metal burn the ligands of Ru, Rh or Ir, and none confirms the model's growth from a chloride, or of a silicide or an aluminide. The model also missed our pass mark on published processes for Co, Cu, Ni, Pt, W and four nitrides, with no silicide or aluminide among them. They were listed beforehand, but the model was then changed after runs on closely related cycles, and a few weren't calculated. In rev-vdW-DF2 it grew the metal in 13 of 15 that did (7 if every adsorbate crowds every other, and 4 in RPBE), though two of those were only a Cu precursor's own decomposition. The count stayed at 13 until more of nitrogen's steps were added, which made it 14, but that came after these results had been seen, so the gain is no test. It grew the metal in just 2 of 12 more that had been set aside as poorer tests. It grew a conducting nitride in 2 of 10 that did, and only from 450 °C. Of 28 that gave an oxide, another nitride or nothing, it wrongly grew the conductor in 11 (4 with that crowding), and nothing in 14. With O₂ or O₃ as the only co-reactant, all 12 processes of Co, Cu, Ni and W really gave oxides, but it gave the metal in 7. It was off by a mean 122 K (23% of the absolute temperature; +89 K with its sign) in 11 lowest reported temperatures of growth, most of all on the nitrides, against 79 K for guessing their median. In 11 temperatures of decomposition, many only bounds and none on Cu or Ni, it was off by 264 K (51%; +264 K), or 135 K (26%; +84 K) with graphite, against 66 K. Those figures count as 650 °C the 2 that didn't grow below that, and the 7 that didn't decompose (1 with graphite)."], "members": [{"member": "Ru(C2H5)Cp(CO)2", "note": "Perhaps lower in rev-vdW-DF2, r²SCAN+rVV10, optB88-vdW and RPBE. The precursor's carbon has no sink in the model's main runs, so any that stays shuts the face, and limits the growth by assumption. A lack of deposition by the precursor alone, or a window's upper end, is therefore no sign that it's stable. In the other limit, if its carbon can also become graphite with no barrier, which may be too easy, the precursor alone first goes on depositing at 375 °C in rev-vdW-DF2. Only bare C atoms and chains become graphite, so any other fragments can jam the face, and delay that by over 100 K."}, {"member": "Ru(C6H6)(chd)", "note": "None up to 923 K in RPBE. Perhaps lower in rev-vdW-DF2, r²SCAN+rVV10 and optB88-vdW. The precursor's carbon has no sink in the model's main runs, so any that stays shuts the face, and limits the growth by assumption. A lack of deposition by the precursor alone, or a window's upper end, is therefore no sign that it's stable. In the other limit, if its carbon can also become graphite with no barrier, which may be too easy, the precursor alone first goes on depositing at 50 °C in rev-vdW-DF2. Only bare C atoms and chains become graphite, so any other fragments can jam the face, and delay that by over 100 K."}, {"member": "Ru(C6H6)(tmm)", "note": "None up to 923 K in RPBE. Perhaps lower in rev-vdW-DF2, r²SCAN+rVV10 and optB88-vdW. The precursor's carbon has no sink in the model's main runs, so any that stays shuts the face, and limits the growth by assumption. A lack of deposition by the precursor alone, or a window's upper end, is therefore no sign that it's stable. In the other limit, if its carbon can also become graphite with no barrier, which may be too easy, the precursor alone first goes on depositing at 275 °C in rev-vdW-DF2. Only bare C atoms and chains become graphite, so any other fragments can jam the face, and delay that by over 100 K."}, {"member": "Ru(CH2CHCH2)2(cod)", "note": "None up to 923 K in RPBE. Perhaps lower in rev-vdW-DF2, r²SCAN+rVV10 and optB88-vdW. The precursor's carbon has no sink in the model's main runs, so any that stays shuts the face, and limits the growth by assumption. A lack of deposition by the precursor alone, or a window's upper end, is therefore no sign that it's stable. In the other limit, if its carbon can also become graphite with no barrier, which may be too easy, the precursor alone first goes on depositing at 350 °C in rev-vdW-DF2. Only bare C atoms and chains become graphite, so any other fragments can jam the face, and delay that by over 100 K."}, {"member": "Ru(CH2CHCHCH2)(CO)3", "note": "Perhaps lower in rev-vdW-DF2, r²SCAN+rVV10, optB88-vdW and RPBE. As the precursor lands, a ligand already lets go of much of its hold on the metal, so its binding includes that, and its first barriers aren't those of the whole molecule. Whether a search finds such a form is partly chance, and can make similar precursors' binding differ by over 2 eV. The precursor's carbon has no sink in the model's main runs, so any that stays shuts the face, and limits the growth by assumption. A lack of deposition by the precursor alone, or a window's upper end, is therefore no sign that it's stable. In the other limit, if its carbon can also become graphite with no barrier, which may be too easy, the precursor alone first goes on depositing at 250 °C in rev-vdW-DF2. Only bare C atoms and chains become graphite, so any other fragments can jam the face, and delay that by over 100 K."}, {"member": "Ru(CH2CHCHCH2)(PhEt)", "note": "Perhaps lower in rev-vdW-DF2, r²SCAN+rVV10, optB88-vdW and RPBE. As the precursor lands, a ligand already lets go of much of its hold on the metal, so its binding includes that, and its first barriers aren't those of the whole molecule. Whether a search finds such a form is partly chance, and can make similar precursors' binding differ by over 2 eV. The precursor's carbon has no sink in the model's main runs, so any that stays shuts the face, and limits the growth by assumption. A lack of deposition by the precursor alone, or a window's upper end, is therefore no sign that it's stable. In the other limit, if its carbon can also become graphite with no barrier, which may be too easy, the precursor alone first goes on depositing at 200 °C in rev-vdW-DF2. Only bare C atoms and chains become graphite, so any other fragments can jam the face, and delay that by over 100 K."}, {"member": "Ru(CH3)Cp(CO)2", "note": "Perhaps lower in rev-vdW-DF2, r²SCAN+rVV10, optB88-vdW and RPBE. The precursor's carbon has no sink in the model's main runs, so any that stays shuts the face, and limits the growth by assumption. A lack of deposition by the precursor alone, or a window's upper end, is therefore no sign that it's stable. In the other limit, if its carbon can also become graphite with no barrier, which may be too easy, the precursor alone first goes on depositing at 400 °C in rev-vdW-DF2. Only bare C atoms and chains become graphite, so any other fragments can jam the face, and delay that by over 100 K."}, {"member": "Ru(CO)5", "note": "None up to 923 K in RPBE. The precursor's carbon has no sink in the model's main runs, so any that stays shuts the face, and limits the growth by assumption. A lack of deposition by the precursor alone, or a window's upper end, is therefore no sign that it's stable. In the other limit, if its carbon can also become graphite with no barrier, which may be too easy, the precursor alone first goes on depositing at 75 °C in rev-vdW-DF2. Only bare C atoms and chains become graphite, so any other fragments can jam the face, and delay that by over 100 K.", "rev-vdW-DF2": 848.0, "r²SCAN+rVV10": 898.0, "optB88-vdW": 848.0}, {"member": "Ru(EtCp)(dmpd)", "note": "None up to 923 K in RPBE. Perhaps lower in rev-vdW-DF2, r²SCAN+rVV10 and optB88-vdW. The precursor's carbon has no sink in the model's main runs, so any that stays shuts the face, and limits the growth by assumption. A lack of deposition by the precursor alone, or a window's upper end, is therefore no sign that it's stable. In the other limit, if its carbon can also become graphite with no barrier, which may be too easy, the precursor alone first goes on depositing at 250 °C in rev-vdW-DF2. Only bare C atoms and chains become graphite, so any other fragments can jam the face, and delay that by over 100 K."}, {"member": "Ru(EtCp)2", "note": "None up to 923 K in RPBE. Perhaps lower in rev-vdW-DF2, r²SCAN+rVV10 and optB88-vdW. The precursor's carbon has no sink in the model's main runs, so any that stays shuts the face, and limits the growth by assumption. A lack of deposition by the precursor alone, or a window's upper end, is therefore no sign that it's stable. In the other limit, if its carbon can also become graphite with no barrier, which may be too easy, the precursor alone first goes on depositing at 250 °C in rev-vdW-DF2. Only bare C atoms and chains become graphite, so any other fragments can jam the face, and delay that by over 100 K."}, {"member": "Ru(Me-amd)2(CO)2", "note": "Perhaps lower in rev-vdW-DF2, r²SCAN+rVV10, optB88-vdW and RPBE. As the precursor lands, a ligand already lets go of much of its hold on the metal, so its binding includes that, and its first barriers aren't those of the whole molecule. Whether a search finds such a form is partly chance, and can make similar precursors' binding differ by over 2 eV. The precursor's carbon has no sink in the model's main runs, so any that stays shuts the face, and limits the growth by assumption. A lack of deposition by the precursor alone, or a window's upper end, is therefore no sign that it's stable. In the other limit, if its carbon can also become graphite with no barrier, which may be too easy, the precursor alone first goes on depositing at 175 °C in rev-vdW-DF2. Only bare C atoms and chains become graphite, so any other fragments can jam the face, and delay that by over 100 K."}, {"member": "Ru(MeCp)2", "note": "None up to 923 K in RPBE. Perhaps lower in rev-vdW-DF2, r²SCAN+rVV10 and optB88-vdW. The precursor's carbon has no sink in the model's main runs, so any that stays shuts the face, and limits the growth by assumption. A lack of deposition by the precursor alone, or a window's upper end, is therefore no sign that it's stable. In the other limit, if its carbon can also become graphite with no barrier, which may be too easy, the precursor alone first goes on depositing at 375 °C in rev-vdW-DF2. Only bare C atoms and chains become graphite, so any other fragments can jam the face, and delay that by over 100 K."}, {"member": "Ru(PhEt)(chd)", "note": "None up to 923 K in RPBE. Perhaps lower in rev-vdW-DF2, r²SCAN+rVV10 and optB88-vdW. The precursor's carbon has no sink in the model's main runs, so any that stays shuts the face, and limits the growth by assumption. A lack of deposition by the precursor alone, or a window's upper end, is therefore no sign that it's stable. In the other limit, if its carbon can also become graphite with no barrier, which may be too easy, the precursor alone first goes on depositing at 225 °C in rev-vdW-DF2. Only bare C atoms and chains become graphite, so any other fragments can jam the face, and delay that by over 100 K."}, {"member": "Ru(acac)2(CO)2", "note": "None up to 923 K in RPBE. Perhaps lower in rev-vdW-DF2, r²SCAN+rVV10 and optB88-vdW. The precursor's carbon has no sink in the model's main runs, so any that stays shuts the face, and limits the growth by assumption. A lack of deposition by the precursor alone, or a window's upper end, is therefore no sign that it's stable. In the other limit, if its carbon can also become graphite with no barrier, which may be too easy, the precursor alone first goes on depositing at 175 °C in rev-vdW-DF2. Only bare C atoms and chains become graphite, so any other fragments can jam the face, and delay that by over 100 K."}, {"member": "Ru(acac)3", "note": "None up to 923 K in RPBE. Perhaps lower in rev-vdW-DF2, r²SCAN+rVV10 and optB88-vdW. The precursor's carbon has no sink in the model's main runs, so any that stays shuts the face, and limits the growth by assumption. A lack of deposition by the precursor alone, or a window's upper end, is therefore no sign that it's stable. In the other limit, if its carbon can also become graphite with no barrier, which may be too easy, the precursor alone first goes on depositing at 175 °C in rev-vdW-DF2. Only bare C atoms and chains become graphite, so any other fragments can jam the face, and delay that by over 100 K."}, {"member": "Ru(chd)(CO)3", "note": "The precursor's carbon has no sink in the model's main runs, so any that stays shuts the face, and limits the growth by assumption. A lack of deposition by the precursor alone, or a window's upper end, is therefore no sign that it's stable. In the other limit, if its carbon can also become graphite with no barrier, which may be too easy, the precursor alone first goes on depositing at 100 °C in rev-vdW-DF2. Only bare C atoms and chains become graphite, so any other fragments can jam the face, and delay that by over 100 K.", "rev-vdW-DF2": 598.0, "optB88-vdW": 573.0}, {"member": "Ru(cod)(CO)3", "note": "Perhaps lower in rev-vdW-DF2, r²SCAN+rVV10, optB88-vdW and RPBE. The precursor's carbon has no sink in the model's main runs, so any that stays shuts the face, and limits the growth by assumption. A lack of deposition by the precursor alone, or a window's upper end, is therefore no sign that it's stable. In the other limit, if its carbon can also become graphite with no barrier, which may be too easy, the precursor alone first goes on depositing at 325 °C in rev-vdW-DF2. Only bare C atoms and chains become graphite, so any other fragments can jam the face, and delay that by over 100 K."}, {"member": "Ru(cymene)(chd)", "note": "None up to 923 K in RPBE. Perhaps lower in rev-vdW-DF2, r²SCAN+rVV10 and optB88-vdW. The precursor's carbon has no sink in the model's main runs, so any that stays shuts the face, and limits the growth by assumption. A lack of deposition by the precursor alone, or a window's upper end, is therefore no sign that it's stable. In the other limit, if its carbon can also become graphite with no barrier, which may be too easy, the precursor alone first goes on depositing at 250 °C in rev-vdW-DF2. Only bare C atoms and chains become graphite, so any other fragments can jam the face, and delay that by over 100 K."}, {"member": "Ru(cymene)(tmm)", "note": "None up to 923 K in RPBE. Perhaps lower in rev-vdW-DF2, r²SCAN+rVV10 and optB88-vdW. The precursor's carbon has no sink in the model's main runs, so any that stays shuts the face, and limits the growth by assumption. A lack of deposition by the precursor alone, or a window's upper end, is therefore no sign that it's stable. In the other limit, if its carbon can also become graphite with no barrier, which may be too easy, the precursor alone first goes on depositing at 250 °C in rev-vdW-DF2. Only bare C atoms and chains become graphite, so any other fragments can jam the face, and delay that by over 100 K."}, {"member": "Ru(dmbd)(CO)3", "note": "Perhaps lower in rev-vdW-DF2, r²SCAN+rVV10, optB88-vdW and RPBE. The precursor's carbon has no sink in the model's main runs, so any that stays shuts the face, and limits the growth by assumption. A lack of deposition by the precursor alone, or a window's upper end, is therefore no sign that it's stable. In the other limit, if its carbon can also become graphite with no barrier, which may be too easy, the precursor alone first goes on depositing at 275 °C in rev-vdW-DF2. Only bare C atoms and chains become graphite, so any other fragments can jam the face, and delay that by over 100 K."}, {"member": "Ru(dmpd)2", "note": "None up to 923 K in RPBE. Perhaps lower in rev-vdW-DF2, r²SCAN+rVV10 and optB88-vdW. The precursor's carbon has no sink in the model's main runs, so any that stays shuts the face, and limits the growth by assumption. A lack of deposition by the precursor alone, or a window's upper end, is therefore no sign that it's stable. In the other limit, if its carbon can also become graphite with no barrier, which may be too easy, the precursor alone first goes on depositing at 200 °C in rev-vdW-DF2. Only bare C atoms and chains become graphite, so any other fragments can jam the face, and delay that by over 100 K."}, {"member": "Ru(hfac)2(CO)2", "note": "None up to 923 K in RPBE. Perhaps lower in optB88-vdW. The precursor's carbon has no sink in the model's main runs, so any that stays shuts the face, and limits the growth by assumption. A lack of deposition by the precursor alone, or a window's upper end, is therefore no sign that it's stable. In the other limit, if its carbon can also become graphite with no barrier, which may be too easy, the precursor alone still stops up to 650 °C in rev-vdW-DF2. Other residues, or fragments that don't reach bare C, can still shut the face, so that is no sign of stability either.", "rev-vdW-DF2": 348.0}, {"member": "Ru(tmm)(CO)3", "note": "Perhaps lower in rev-vdW-DF2, r²SCAN+rVV10, optB88-vdW and RPBE. The precursor's carbon has no sink in the model's main runs, so any that stays shuts the face, and limits the growth by assumption. A lack of deposition by the precursor alone, or a window's upper end, is therefore no sign that it's stable. In the other limit, if its carbon can also become graphite with no barrier, which may be too easy, the precursor alone first goes on depositing at 300 °C in rev-vdW-DF2. Only bare C atoms and chains become graphite, so any other fragments can jam the face, and delay that by over 100 K."}, {"member": "Ru3(CO)12", "note": "None up to 923 K in RPBE. The precursor's carbon has no sink in the model's main runs, so any that stays shuts the face, and limits the growth by assumption. A lack of deposition by the precursor alone, or a window's upper end, is therefore no sign that it's stable. In the other limit, if its carbon can also become graphite with no barrier, which may be too easy, the precursor alone first goes on depositing at 100 °C in rev-vdW-DF2. Only bare C atoms and chains become graphite, so any other fragments can jam the face, and delay that by over 100 K.", "rev-vdW-DF2": 848.0, "r²SCAN+rVV10": 898.0, "optB88-vdW": 848.0}, {"member": "RuCp2", "note": "None up to 923 K in RPBE. Perhaps lower in rev-vdW-DF2, r²SCAN+rVV10 and optB88-vdW. The precursor's carbon has no sink in the model's main runs, so any that stays shuts the face, and limits the growth by assumption. A lack of deposition by the precursor alone, or a window's upper end, is therefore no sign that it's stable. In the other limit, if its carbon can also become graphite with no barrier, which may be too easy, the precursor alone first goes on depositing at 375 °C in rev-vdW-DF2. Only bare C atoms and chains become graphite, so any other fragments can jam the face, and delay that by over 100 K."}, {"member": "[RuCl2(CO)3]2", "note": "None up to 923 K in rev-vdW-DF2, r²SCAN+rVV10, optB88-vdW and RPBE. The precursor's carbon has no sink in the model's main runs, so any that stays shuts the face, and limits the growth by assumption. A lack of deposition by the precursor alone, or a window's upper end, is therefore no sign that it's stable. In the other limit, if its carbon can also become graphite with no barrier, which may be too easy, the precursor alone first goes on depositing at 300 °C in rev-vdW-DF2. Only bare C atoms and chains become graphite, so any other fragments can jam the face, and delay that by over 100 K. RuCl3 (which is assumed to be as volatile as RuI3) leaves as fast as its vapour pressure in the model allows at 425 to 475 °C in rev-vdW-DF2; 375 to 550 °C in r²SCAN+rVV10; 425 to 525 °C in optB88-vdW. That rate is an upper bound, and the pressure can be several powers of ten off, so any etching, onset or end of growth there is unsure."}]}, {"quantity": "the lowest temperature at which the precursor by itself goes on depositing if its carbon can also become graphite with no barrier, in K", "methods_and_checks": ["Our own mean-field simulations of thermal ALD on one face of the film, every 25 °C from 50 to 650 °C, with rate constants from plane-wave DFT: rev-vdW-DF2's structures and vibrations, and each functional's single points. Doses are 10 Pa of the precursor for 2 s and 100 Pa of each co-reactant for 10 s. optB88-vdW is close kin to rev-vdW-DF2, and RPBE has no dispersion, which can give a molecule a false barrier to landing. The model has only the film's own surface and buries free carbon only where a quantity says so, so it can miss the decomposition that ends a real window. It assumes that by-products never return, so that an uphill cycle can run, that a dose of Si or B limits itself, and that just one layer of a compound film can react in a cycle, and mixes freely. It also assumes that H and a co-reactant's own species don't crowd the precursor's, though in DFT's layers they do. Many windows rest on that, so a note gives rev-vdW-DF2's value with shared crowding where it differs. Each cycle has its own list of steps, whose choice can change a carbon-bearing precursor's growth hundreds of times, and decide whether there is any. A full layer can jam, since a step's products need their whole size in it, which can give a false lack of growth. Growth can be very sensitive to those sizes: making one residue 7% smaller cut one cycle's a hundredfold, and giving fragments that differ only in H their own sizes, in place of one, moved some onsets by over 200 K, in several functionals alike. Growth counts as the film's where it's near its composition, the precursor doesn't go on depositing with its residues, and no one foreign solid stays favoured, with over one atom a nm² of its foreign elements on the face, through all the doses (in unlimited growth, the precursor's) of the last cycle, or of most of the last ones where they swing. One usually is after some dose, so a real film may be impure. Growth doesn't count as self-limited where a longer dose of the precursor, or of a co-reactant with Al or Zn, was found to raise the deposit steeply, to several layers. All four functionals put every checked deposition from a halide, a carbonyl or RuO4 too far uphill, by about half of its enthalpy's mean size, so a lack of growth, or etching, may be false even where they agree. This model missed our pass mark against published processes (70% of each outcome right, and temperatures within 50 K, better than guessing their median and 75% in order). So did an earlier version, whose cases guided its changes. It ran at its own doses, on flat faces, and is fitted to no case, but wasn't built blind to any. Growth counted, self-limited or not, at any temperature that the paper tried, unless one foreign solid stayed favoured. The figures are rev-vdW-DF2's. Its new cases are too few for a pass. Of 6 processes that grew the metal, it grew it in 3, but all of those are just old cases with one more dose. In 6 that grew an oxide or a nitride, it grew no metal, but nothing else either. For 7 precursors, its temperatures of decomposition were a mean 219 K from the published ones (42% of the absolute temperature; +162 K with its sign), or 120 K (23%; +40 K) if their carbon can become graphite, against 85 K for guessing their median. Many of the published ones are only upper bounds, and one is disputed. On the old cases, which are no test of the changes, it grew the metal in 19 of the 24 that did (RPBE in 4, and rev-vdW-DF2 in 2 if every adsorbate crowds every other), and wrongly in 3 of the 11 that didn't. It was off by 78 K (16%; +58 K) in 18 lowest reported temperatures of growth, against 47 K for guessing, and by 267 K (50%; +255 K) in 8 of decomposition, or 126 K (24%; +37 K) with graphite, against 86 K. Temperatures outside 50 to 650 °C count as those ends, and without graphite 9 of the 15 precursors didn't decompose below 650 °C. Most of the processes that grew the metal burn the ligands of Ru, Rh or Ir, and none confirms the model's growth from a chloride, or of a silicide or an aluminide. The model also missed our pass mark on published processes for Co, Cu, Ni, Pt, W and four nitrides, with no silicide or aluminide among them. They were listed beforehand, but the model was then changed after runs on closely related cycles, and a few weren't calculated. In rev-vdW-DF2 it grew the metal in 13 of 15 that did (7 if every adsorbate crowds every other, and 4 in RPBE), though two of those were only a Cu precursor's own decomposition. The count stayed at 13 until more of nitrogen's steps were added, which made it 14, but that came after these results had been seen, so the gain is no test. It grew the metal in just 2 of 12 more that had been set aside as poorer tests. It grew a conducting nitride in 2 of 10 that did, and only from 450 °C. Of 28 that gave an oxide, another nitride or nothing, it wrongly grew the conductor in 11 (4 with that crowding), and nothing in 14. With O₂ or O₃ as the only co-reactant, all 12 processes of Co, Cu, Ni and W really gave oxides, but it gave the metal in 7. It was off by a mean 122 K (23% of the absolute temperature; +89 K with its sign) in 11 lowest reported temperatures of growth, most of all on the nitrides, against 79 K for guessing their median. In 11 temperatures of decomposition, many only bounds and none on Cu or Ni, it was off by 264 K (51%; +264 K), or 135 K (26%; +84 K) with graphite, against 66 K. Those figures count as 650 °C the 2 that didn't grow below that, and the 7 that didn't decompose (1 with graphite)."], "members": [{"member": "Ru(C2H5)Cp(CO)2", "note": "The precursor's carbon has no sink in the model's main runs, so any that stays shuts the face, and limits the growth by assumption. A lack of deposition by the precursor alone, or a window's upper end, is therefore no sign that it's stable. In the other limit, if its carbon can also become graphite with no barrier, which may be too easy, the precursor alone first goes on depositing at 375 °C in rev-vdW-DF2. Only bare C atoms and chains become graphite, so any other fragments can jam the face, and delay that by over 100 K.", "rev-vdW-DF2": 648.0, "r²SCAN+rVV10": 673.0, "RPBE": 573.0}, {"member": "Ru(C6H6)(chd)", "note": "No temperature can be given in RPBE. Perhaps lower in rev-vdW-DF2, r²SCAN+rVV10 and optB88-vdW. The precursor's carbon has no sink in the model's main runs, so any that stays shuts the face, and limits the growth by assumption. A lack of deposition by the precursor alone, or a window's upper end, is therefore no sign that it's stable. In the other limit, if its carbon can also become graphite with no barrier, which may be too easy, the precursor alone first goes on depositing at 50 °C in rev-vdW-DF2. Only bare C atoms and chains become graphite, so any other fragments can jam the face, and delay that by over 100 K."}, {"member": "Ru(C6H6)(tmm)", "note": "No temperature can be given in RPBE. The precursor's carbon has no sink in the model's main runs, so any that stays shuts the face, and limits the growth by assumption. A lack of deposition by the precursor alone, or a window's upper end, is therefore no sign that it's stable. In the other limit, if its carbon can also become graphite with no barrier, which may be too easy, the precursor alone first goes on depositing at 275 °C in rev-vdW-DF2. Only bare C atoms and chains become graphite, so any other fragments can jam the face, and delay that by over 100 K.", "rev-vdW-DF2": 548.0, "r²SCAN+rVV10": 523.0, "optB88-vdW": 548.0}, {"member": "Ru(CH2CHCH2)2(cod)", "note": "No temperature can be given in RPBE. The precursor's carbon has no sink in the model's main runs, so any that stays shuts the face, and limits the growth by assumption. A lack of deposition by the precursor alone, or a window's upper end, is therefore no sign that it's stable. In the other limit, if its carbon can also become graphite with no barrier, which may be too easy, the precursor alone first goes on depositing at 350 °C in rev-vdW-DF2. Only bare C atoms and chains become graphite, so any other fragments can jam the face, and delay that by over 100 K.", "r²SCAN+rVV10": 648.0, "optB88-vdW": 598.0}, {"member": "Ru(CH2CHCHCH2)(CO)3", "note": "As the precursor lands, a ligand already lets go of much of its hold on the metal, so its binding includes that, and its first barriers aren't those of the whole molecule. Whether a search finds such a form is partly chance, and can make similar precursors' binding differ by over 2 eV. The precursor's carbon has no sink in the model's main runs, so any that stays shuts the face, and limits the growth by assumption. A lack of deposition by the precursor alone, or a window's upper end, is therefore no sign that it's stable. In the other limit, if its carbon can also become graphite with no barrier, which may be too easy, the precursor alone first goes on depositing at 250 °C in rev-vdW-DF2. Only bare C atoms and chains become graphite, so any other fragments can jam the face, and delay that by over 100 K.", "rev-vdW-DF2": 523.0, "r²SCAN+rVV10": 523.0, "optB88-vdW": 523.0, "RPBE": 448.0}, {"member": "Ru(CH2CHCHCH2)(PhEt)", "note": "As the precursor lands, a ligand already lets go of much of its hold on the metal, so its binding includes that, and its first barriers aren't those of the whole molecule. Whether a search finds such a form is partly chance, and can make similar precursors' binding differ by over 2 eV. The precursor's carbon has no sink in the model's main runs, so any that stays shuts the face, and limits the growth by assumption. A lack of deposition by the precursor alone, or a window's upper end, is therefore no sign that it's stable. In the other limit, if its carbon can also become graphite with no barrier, which may be too easy, the precursor alone first goes on depositing at 200 °C in rev-vdW-DF2. Only bare C atoms and chains become graphite, so any other fragments can jam the face, and delay that by over 100 K.", "rev-vdW-DF2": 473.0, "r²SCAN+rVV10": 498.0, "optB88-vdW": 523.0, "RPBE": 448.0}, {"member": "Ru(CH3)Cp(CO)2", "note": "With shared crowding, 648 K. The precursor's carbon has no sink in the model's main runs, so any that stays shuts the face, and limits the growth by assumption. A lack of deposition by the precursor alone, or a window's upper end, is therefore no sign that it's stable. In the other limit, if its carbon can also become graphite with no barrier, which may be too easy, the precursor alone first goes on depositing at 400 °C in rev-vdW-DF2. Only bare C atoms and chains become graphite, so any other fragments can jam the face, and delay that by over 100 K.", "rev-vdW-DF2": 673.0, "r²SCAN+rVV10": 723.0, "optB88-vdW": 673.0, "RPBE": 573.0}, {"member": "Ru(CO)5", "note": "Perhaps lower in optB88-vdW and RPBE. The precursor's carbon has no sink in the model's main runs, so any that stays shuts the face, and limits the growth by assumption. A lack of deposition by the precursor alone, or a window's upper end, is therefore no sign that it's stable. In the other limit, if its carbon can also become graphite with no barrier, which may be too easy, the precursor alone first goes on depositing at 75 °C in rev-vdW-DF2. Only bare C atoms and chains become graphite, so any other fragments can jam the face, and delay that by over 100 K.", "rev-vdW-DF2": 348.0, "r²SCAN+rVV10": 398.0}, {"member": "Ru(EtCp)(dmpd)", "note": "No temperature can be given in RPBE. The precursor's carbon has no sink in the model's main runs, so any that stays shuts the face, and limits the growth by assumption. A lack of deposition by the precursor alone, or a window's upper end, is therefore no sign that it's stable. In the other limit, if its carbon can also become graphite with no barrier, which may be too easy, the precursor alone first goes on depositing at 250 °C in rev-vdW-DF2. Only bare C atoms and chains become graphite, so any other fragments can jam the face, and delay that by over 100 K.", "rev-vdW-DF2": 523.0, "r²SCAN+rVV10": 548.0, "optB88-vdW": 523.0}, {"member": "Ru(EtCp)2", "note": "No temperature can be given in RPBE. With shared crowding, 548 K. The precursor's carbon has no sink in the model's main runs, so any that stays shuts the face, and limits the growth by assumption. A lack of deposition by the precursor alone, or a window's upper end, is therefore no sign that it's stable. In the other limit, if its carbon can also become graphite with no barrier, which may be too easy, the precursor alone first goes on depositing at 250 °C in rev-vdW-DF2. Only bare C atoms and chains become graphite, so any other fragments can jam the face, and delay that by over 100 K.", "rev-vdW-DF2": 523.0, "r²SCAN+rVV10": 523.0, "optB88-vdW": 523.0}, {"member": "Ru(Me-amd)2(CO)2", "note": "No temperature can be given in RPBE. As the precursor lands, a ligand already lets go of much of its hold on the metal, so its binding includes that, and its first barriers aren't those of the whole molecule. Whether a search finds such a form is partly chance, and can make similar precursors' binding differ by over 2 eV. The precursor's carbon has no sink in the model's main runs, so any that stays shuts the face, and limits the growth by assumption. A lack of deposition by the precursor alone, or a window's upper end, is therefore no sign that it's stable. In the other limit, if its carbon can also become graphite with no barrier, which may be too easy, the precursor alone first goes on depositing at 175 °C in rev-vdW-DF2. Only bare C atoms and chains become graphite, so any other fragments can jam the face, and delay that by over 100 K.", "rev-vdW-DF2": 448.0, "r²SCAN+rVV10": 473.0, "optB88-vdW": 448.0}, {"member": "Ru(MeCp)2", "note": "No temperature can be given in RPBE. The precursor's carbon has no sink in the model's main runs, so any that stays shuts the face, and limits the growth by assumption. A lack of deposition by the precursor alone, or a window's upper end, is therefore no sign that it's stable. In the other limit, if its carbon can also become graphite with no barrier, which may be too easy, the precursor alone first goes on depositing at 375 °C in rev-vdW-DF2. Only bare C atoms and chains become graphite, so any other fragments can jam the face, and delay that by over 100 K.", "rev-vdW-DF2": 648.0, "r²SCAN+rVV10": 698.0, "optB88-vdW": 648.0}, {"member": "Ru(PhEt)(chd)", "note": "No temperature can be given in RPBE. With shared crowding, 523 K. The precursor's carbon has no sink in the model's main runs, so any that stays shuts the face, and limits the growth by assumption. A lack of deposition by the precursor alone, or a window's upper end, is therefore no sign that it's stable. In the other limit, if its carbon can also become graphite with no barrier, which may be too easy, the precursor alone first goes on depositing at 225 °C in rev-vdW-DF2. Only bare C atoms and chains become graphite, so any other fragments can jam the face, and delay that by over 100 K.", "rev-vdW-DF2": 498.0, "r²SCAN+rVV10": 548.0, "optB88-vdW": 498.0}, {"member": "Ru(acac)2(CO)2", "note": "No temperature can be given in RPBE. The precursor's carbon has no sink in the model's main runs, so any that stays shuts the face, and limits the growth by assumption. A lack of deposition by the precursor alone, or a window's upper end, is therefore no sign that it's stable. In the other limit, if its carbon can also become graphite with no barrier, which may be too easy, the precursor alone first goes on depositing at 175 °C in rev-vdW-DF2. Only bare C atoms and chains become graphite, so any other fragments can jam the face, and delay that by over 100 K.", "rev-vdW-DF2": 448.0, "r²SCAN+rVV10": 473.0, "optB88-vdW": 423.0}, {"member": "Ru(acac)3", "note": "No temperature can be given in RPBE. The precursor's carbon has no sink in the model's main runs, so any that stays shuts the face, and limits the growth by assumption. A lack of deposition by the precursor alone, or a window's upper end, is therefore no sign that it's stable. In the other limit, if its carbon can also become graphite with no barrier, which may be too easy, the precursor alone first goes on depositing at 175 °C in rev-vdW-DF2. Only bare C atoms and chains become graphite, so any other fragments can jam the face, and delay that by over 100 K.", "rev-vdW-DF2": 448.0, "r²SCAN+rVV10": 498.0, "optB88-vdW": 448.0}, {"member": "Ru(chd)(CO)3", "note": "The precursor's carbon has no sink in the model's main runs, so any that stays shuts the face, and limits the growth by assumption. A lack of deposition by the precursor alone, or a window's upper end, is therefore no sign that it's stable. In the other limit, if its carbon can also become graphite with no barrier, which may be too easy, the precursor alone first goes on depositing at 100 °C in rev-vdW-DF2. Only bare C atoms and chains become graphite, so any other fragments can jam the face, and delay that by over 100 K.", "optB88-vdW": 348.0}, {"member": "Ru(cod)(CO)3", "note": "The precursor's carbon has no sink in the model's main runs, so any that stays shuts the face, and limits the growth by assumption. A lack of deposition by the precursor alone, or a window's upper end, is therefore no sign that it's stable. In the other limit, if its carbon can also become graphite with no barrier, which may be too easy, the precursor alone first goes on depositing at 325 °C in rev-vdW-DF2. Only bare C atoms and chains become graphite, so any other fragments can jam the face, and delay that by over 100 K.", "rev-vdW-DF2": 598.0, "optB88-vdW": 673.0, "RPBE": 698.0}, {"member": "Ru(cymene)(chd)", "note": "No temperature can be given in RPBE. The precursor's carbon has no sink in the model's main runs, so any that stays shuts the face, and limits the growth by assumption. A lack of deposition by the precursor alone, or a window's upper end, is therefore no sign that it's stable. In the other limit, if its carbon can also become graphite with no barrier, which may be too easy, the precursor alone first goes on depositing at 250 °C in rev-vdW-DF2. Only bare C atoms and chains become graphite, so any other fragments can jam the face, and delay that by over 100 K.", "rev-vdW-DF2": 523.0, "r²SCAN+rVV10": 573.0, "optB88-vdW": 498.0}, {"member": "Ru(cymene)(tmm)", "note": "No temperature can be given in RPBE. The precursor's carbon has no sink in the model's main runs, so any that stays shuts the face, and limits the growth by assumption. A lack of deposition by the precursor alone, or a window's upper end, is therefore no sign that it's stable. In the other limit, if its carbon can also become graphite with no barrier, which may be too easy, the precursor alone first goes on depositing at 250 °C in rev-vdW-DF2. Only bare C atoms and chains become graphite, so any other fragments can jam the face, and delay that by over 100 K.", "rev-vdW-DF2": 523.0, "r²SCAN+rVV10": 573.0, "optB88-vdW": 523.0}, {"member": "Ru(dmbd)(CO)3", "note": "With shared crowding, 573 K. The precursor's carbon has no sink in the model's main runs, so any that stays shuts the face, and limits the growth by assumption. A lack of deposition by the precursor alone, or a window's upper end, is therefore no sign that it's stable. In the other limit, if its carbon can also become graphite with no barrier, which may be too easy, the precursor alone first goes on depositing at 275 °C in rev-vdW-DF2. Only bare C atoms and chains become graphite, so any other fragments can jam the face, and delay that by over 100 K.", "rev-vdW-DF2": 548.0, "r²SCAN+rVV10": 548.0, "optB88-vdW": 548.0, "RPBE": 473.0}, {"member": "Ru(dmpd)2", "note": "No temperature can be given in RPBE. The precursor's carbon has no sink in the model's main runs, so any that stays shuts the face, and limits the growth by assumption. A lack of deposition by the precursor alone, or a window's upper end, is therefore no sign that it's stable. In the other limit, if its carbon can also become graphite with no barrier, which may be too easy, the precursor alone first goes on depositing at 200 °C in rev-vdW-DF2. Only bare C atoms and chains become graphite, so any other fragments can jam the face, and delay that by over 100 K.", "rev-vdW-DF2": 473.0, "r²SCAN+rVV10": 498.0, "optB88-vdW": 473.0}, {"member": "Ru(hfac)2(CO)2", "note": "No temperature can be given in rev-vdW-DF2, r²SCAN+rVV10, optB88-vdW and RPBE. The precursor's carbon has no sink in the model's main runs, so any that stays shuts the face, and limits the growth by assumption. A lack of deposition by the precursor alone, or a window's upper end, is therefore no sign that it's stable. In the other limit, if its carbon can also become graphite with no barrier, which may be too easy, the precursor alone still stops up to 650 °C in rev-vdW-DF2. Other residues, or fragments that don't reach bare C, can still shut the face, so that is no sign of stability either."}, {"member": "Ru(tmm)(CO)3", "note": "The precursor's carbon has no sink in the model's main runs, so any that stays shuts the face, and limits the growth by assumption. A lack of deposition by the precursor alone, or a window's upper end, is therefore no sign that it's stable. In the other limit, if its carbon can also become graphite with no barrier, which may be too easy, the precursor alone first goes on depositing at 300 °C in rev-vdW-DF2. Only bare C atoms and chains become graphite, so any other fragments can jam the face, and delay that by over 100 K.", "rev-vdW-DF2": 573.0, "r²SCAN+rVV10": 598.0, "optB88-vdW": 573.0, "RPBE": 473.0}, {"member": "Ru3(CO)12", "note": "Perhaps lower in RPBE. The precursor's carbon has no sink in the model's main runs, so any that stays shuts the face, and limits the growth by assumption. A lack of deposition by the precursor alone, or a window's upper end, is therefore no sign that it's stable. In the other limit, if its carbon can also become graphite with no barrier, which may be too easy, the precursor alone first goes on depositing at 100 °C in rev-vdW-DF2. Only bare C atoms and chains become graphite, so any other fragments can jam the face, and delay that by over 100 K.", "r²SCAN+rVV10": 398.0, "optB88-vdW": 348.0}, {"member": "RuCp2", "note": "No temperature can be given in RPBE. The precursor's carbon has no sink in the model's main runs, so any that stays shuts the face, and limits the growth by assumption. A lack of deposition by the precursor alone, or a window's upper end, is therefore no sign that it's stable. In the other limit, if its carbon can also become graphite with no barrier, which may be too easy, the precursor alone first goes on depositing at 375 °C in rev-vdW-DF2. Only bare C atoms and chains become graphite, so any other fragments can jam the face, and delay that by over 100 K.", "rev-vdW-DF2": 648.0, "r²SCAN+rVV10": 673.0}, {"member": "[RuCl2(CO)3]2", "note": "The precursor's carbon has no sink in the model's main runs, so any that stays shuts the face, and limits the growth by assumption. A lack of deposition by the precursor alone, or a window's upper end, is therefore no sign that it's stable. In the other limit, if its carbon can also become graphite with no barrier, which may be too easy, the precursor alone first goes on depositing at 300 °C in rev-vdW-DF2. Only bare C atoms and chains become graphite, so any other fragments can jam the face, and delay that by over 100 K. RuCl3 (which is assumed to be as volatile as RuI3) leaves as fast as its vapour pressure in the model allows at 425 to 475 °C in rev-vdW-DF2; 375 to 550 °C in r²SCAN+rVV10; 425 to 525 °C in optB88-vdW. That rate is an upper bound, and the pressure can be several powers of ten off, so any etching, onset or end of growth there is unsure.", "rev-vdW-DF2": 573.0, "optB88-vdW": 598.0}]}, {"quantity": "the width of the film's window of self-limited growth up to 400 °C, in K (25 for each temperature in it)", "methods_and_checks": ["Our own mean-field simulations of thermal ALD on one face of the film, every 25 °C from 50 to 650 °C, with rate constants from plane-wave DFT: rev-vdW-DF2's structures and vibrations, and each functional's single points. Doses are 10 Pa of the precursor for 2 s and 100 Pa of each co-reactant for 10 s. optB88-vdW is close kin to rev-vdW-DF2, and RPBE has no dispersion, which can give a molecule a false barrier to landing. The model has only the film's own surface and buries free carbon only where a quantity says so, so it can miss the decomposition that ends a real window. It assumes that by-products never return, so that an uphill cycle can run, that a dose of Si or B limits itself, and that just one layer of a compound film can react in a cycle, and mixes freely. It also assumes that H and a co-reactant's own species don't crowd the precursor's, though in DFT's layers they do. Many windows rest on that, so a note gives rev-vdW-DF2's value with shared crowding where it differs. Each cycle has its own list of steps, whose choice can change a carbon-bearing precursor's growth hundreds of times, and decide whether there is any. A full layer can jam, since a step's products need their whole size in it, which can give a false lack of growth. Growth can be very sensitive to those sizes: making one residue 7% smaller cut one cycle's a hundredfold, and giving fragments that differ only in H their own sizes, in place of one, moved some onsets by over 200 K, in several functionals alike. Growth counts as the film's where it's near its composition, the precursor doesn't go on depositing with its residues, and no one foreign solid stays favoured, with over one atom a nm² of its foreign elements on the face, through all the doses (in unlimited growth, the precursor's) of the last cycle, or of most of the last ones where they swing. One usually is after some dose, so a real film may be impure. Growth doesn't count as self-limited where a longer dose of the precursor, or of a co-reactant with Al or Zn, was found to raise the deposit steeply, to several layers. All four functionals put every checked deposition from a halide, a carbonyl or RuO4 too far uphill, by about half of its enthalpy's mean size, so a lack of growth, or etching, may be false even where they agree. This model missed our pass mark against published processes (70% of each outcome right, and temperatures within 50 K, better than guessing their median and 75% in order). So did an earlier version, whose cases guided its changes. It ran at its own doses, on flat faces, and is fitted to no case, but wasn't built blind to any. Growth counted, self-limited or not, at any temperature that the paper tried, unless one foreign solid stayed favoured. The figures are rev-vdW-DF2's. Its new cases are too few for a pass. Of 6 processes that grew the metal, it grew it in 3, but all of those are just old cases with one more dose. In 6 that grew an oxide or a nitride, it grew no metal, but nothing else either. For 7 precursors, its temperatures of decomposition were a mean 219 K from the published ones (42% of the absolute temperature; +162 K with its sign), or 120 K (23%; +40 K) if their carbon can become graphite, against 85 K for guessing their median. Many of the published ones are only upper bounds, and one is disputed. On the old cases, which are no test of the changes, it grew the metal in 19 of the 24 that did (RPBE in 4, and rev-vdW-DF2 in 2 if every adsorbate crowds every other), and wrongly in 3 of the 11 that didn't. It was off by 78 K (16%; +58 K) in 18 lowest reported temperatures of growth, against 47 K for guessing, and by 267 K (50%; +255 K) in 8 of decomposition, or 126 K (24%; +37 K) with graphite, against 86 K. Temperatures outside 50 to 650 °C count as those ends, and without graphite 9 of the 15 precursors didn't decompose below 650 °C. Most of the processes that grew the metal burn the ligands of Ru, Rh or Ir, and none confirms the model's growth from a chloride, or of a silicide or an aluminide. The model also missed our pass mark on published processes for Co, Cu, Ni, Pt, W and four nitrides, with no silicide or aluminide among them. They were listed beforehand, but the model was then changed after runs on closely related cycles, and a few weren't calculated. In rev-vdW-DF2 it grew the metal in 13 of 15 that did (7 if every adsorbate crowds every other, and 4 in RPBE), though two of those were only a Cu precursor's own decomposition. The count stayed at 13 until more of nitrogen's steps were added, which made it 14, but that came after these results had been seen, so the gain is no test. It grew the metal in just 2 of 12 more that had been set aside as poorer tests. It grew a conducting nitride in 2 of 10 that did, and only from 450 °C. Of 28 that gave an oxide, another nitride or nothing, it wrongly grew the conductor in 11 (4 with that crowding), and nothing in 14. With O₂ or O₃ as the only co-reactant, all 12 processes of Co, Cu, Ni and W really gave oxides, but it gave the metal in 7. It was off by a mean 122 K (23% of the absolute temperature; +89 K with its sign) in 11 lowest reported temperatures of growth, most of all on the nitrides, against 79 K for guessing their median. In 11 temperatures of decomposition, many only bounds and none on Cu or Ni, it was off by 264 K (51%; +264 K), or 135 K (26%; +84 K) with graphite, against 66 K. Those figures count as 650 °C the 2 that didn't grow below that, and the 7 that didn't decompose (1 with graphite)."], "members": [{"member": "Ru(C2H5)Cp(CO)2", "note": "The precursor's carbon has no sink in the model's main runs, so any that stays shuts the face, and limits the growth by assumption. A lack of deposition by the precursor alone, or a window's upper end, is therefore no sign that it's stable. In the other limit, if its carbon can also become graphite with no barrier, which may be too easy, the precursor alone first goes on depositing at 375 °C in rev-vdW-DF2. Only bare C atoms and chains become graphite, so any other fragments can jam the face, and delay that by over 100 K. At 350 °C in optB88-vdW, where no growth is given, Ru starts to deposit within 200 more cycles, though perhaps not as the pure film. A functional was run so long at one temperature at most, so growth may start late at others too.", "rev-vdW-DF2": 0.0, "r²SCAN+rVV10": 0.0, "optB88-vdW": 0.0}, {"member": "Ru(C6H6)(chd)", "note": "The precursor's carbon has no sink in the model's main runs, so any that stays shuts the face, and limits the growth by assumption. A lack of deposition by the precursor alone, or a window's upper end, is therefore no sign that it's stable. In the other limit, if its carbon can also become graphite with no barrier, which may be too easy, the precursor alone first goes on depositing at 50 °C in rev-vdW-DF2. Only bare C atoms and chains become graphite, so any other fragments can jam the face, and delay that by over 100 K.", "rev-vdW-DF2": 0.0, "r²SCAN+rVV10": 0.0, "optB88-vdW": 0.0, "RPBE": 0.0}, {"member": "Ru(C6H6)(tmm)", "note": "The precursor's carbon has no sink in the model's main runs, so any that stays shuts the face, and limits the growth by assumption. A lack of deposition by the precursor alone, or a window's upper end, is therefore no sign that it's stable. In the other limit, if its carbon can also become graphite with no barrier, which may be too easy, the precursor alone first goes on depositing at 275 °C in rev-vdW-DF2. Only bare C atoms and chains become graphite, so any other fragments can jam the face, and delay that by over 100 K. At 300 °C in optB88-vdW the cycles don't settle, but swing, and their mean is given. Such swings need the model's uniform layer, and may not be real.", "rev-vdW-DF2": 0.0, "r²SCAN+rVV10": 0.0, "optB88-vdW": 0.0, "RPBE": 0.0}, {"member": "Ru(CH2CHCH2)2(cod)", "note": "The precursor's carbon has no sink in the model's main runs, so any that stays shuts the face, and limits the growth by assumption. A lack of deposition by the precursor alone, or a window's upper end, is therefore no sign that it's stable. In the other limit, if its carbon can also become graphite with no barrier, which may be too easy, the precursor alone first goes on depositing at 350 °C in rev-vdW-DF2. Only bare C atoms and chains become graphite, so any other fragments can jam the face, and delay that by over 100 K.", "rev-vdW-DF2": 0.0, "r²SCAN+rVV10": 0.0, "optB88-vdW": 0.0, "RPBE": 0.0}, {"member": "Ru(CH2CHCHCH2)(CO)3", "note": "As the precursor lands, a ligand already lets go of much of its hold on the metal, so its binding includes that, and its first barriers aren't those of the whole molecule. Whether a search finds such a form is partly chance, and can make similar precursors' binding differ by over 2 eV. The precursor's carbon has no sink in the model's main runs, so any that stays shuts the face, and limits the growth by assumption. A lack of deposition by the precursor alone, or a window's upper end, is therefore no sign that it's stable. In the other limit, if its carbon can also become graphite with no barrier, which may be too easy, the precursor alone first goes on depositing at 250 °C in rev-vdW-DF2. Only bare C atoms and chains become graphite, so any other fragments can jam the face, and delay that by over 100 K.", "rev-vdW-DF2": 0.0, "r²SCAN+rVV10": 0.0, "optB88-vdW": 0.0, "RPBE": 0.0}, {"member": "Ru(CH2CHCHCH2)(PhEt)", "note": "As the precursor lands, a ligand already lets go of much of its hold on the metal, so its binding includes that, and its first barriers aren't those of the whole molecule. Whether a search finds such a form is partly chance, and can make similar precursors' binding differ by over 2 eV. The precursor's carbon has no sink in the model's main runs, so any that stays shuts the face, and limits the growth by assumption. A lack of deposition by the precursor alone, or a window's upper end, is therefore no sign that it's stable. In the other limit, if its carbon can also become graphite with no barrier, which may be too easy, the precursor alone first goes on depositing at 200 °C in rev-vdW-DF2. Only bare C atoms and chains become graphite, so any other fragments can jam the face, and delay that by over 100 K. At 400 °C in rev-vdW-DF2, where no growth is given, Ru starts to deposit within 200 more cycles, though perhaps not as the pure film. A functional was run so long at one temperature at most, so growth may start late at others too.", "rev-vdW-DF2": 0.0, "r²SCAN+rVV10": 0.0, "optB88-vdW": 0.0}, {"member": "Ru(CH3)Cp(CO)2", "note": "The precursor's carbon has no sink in the model's main runs, so any that stays shuts the face, and limits the growth by assumption. A lack of deposition by the precursor alone, or a window's upper end, is therefore no sign that it's stable. In the other limit, if its carbon can also become graphite with no barrier, which may be too easy, the precursor alone first goes on depositing at 400 °C in rev-vdW-DF2. Only bare C atoms and chains become graphite, so any other fragments can jam the face, and delay that by over 100 K. At 375 °C in optB88-vdW, where no growth is given, Ru starts to deposit within 200 more cycles, though perhaps not as the pure film. A functional was run so long at one temperature at most, so growth may start late at others too.", "rev-vdW-DF2": 0.0, "r²SCAN+rVV10": 0.0, "optB88-vdW": 0.0, "RPBE": 0.0}, {"member": "Ru(CO)5", "note": "The precursor's carbon has no sink in the model's main runs, so any that stays shuts the face, and limits the growth by assumption. A lack of deposition by the precursor alone, or a window's upper end, is therefore no sign that it's stable. In the other limit, if its carbon can also become graphite with no barrier, which may be too easy, the precursor alone first goes on depositing at 75 °C in rev-vdW-DF2. Only bare C atoms and chains become graphite, so any other fragments can jam the face, and delay that by over 100 K.", "rev-vdW-DF2": 0.0, "r²SCAN+rVV10": 0.0, "optB88-vdW": 0.0, "RPBE": 0.0}, {"member": "Ru(EtCp)(dmpd)", "note": "The precursor's carbon has no sink in the model's main runs, so any that stays shuts the face, and limits the growth by assumption. A lack of deposition by the precursor alone, or a window's upper end, is therefore no sign that it's stable. In the other limit, if its carbon can also become graphite with no barrier, which may be too easy, the precursor alone first goes on depositing at 250 °C in rev-vdW-DF2. Only bare C atoms and chains become graphite, so any other fragments can jam the face, and delay that by over 100 K.", "rev-vdW-DF2": 0.0, "r²SCAN+rVV10": 0.0, "optB88-vdW": 0.0, "RPBE": 0.0}, {"member": "Ru(EtCp)2", "note": "The precursor's carbon has no sink in the model's main runs, so any that stays shuts the face, and limits the growth by assumption. A lack of deposition by the precursor alone, or a window's upper end, is therefore no sign that it's stable. In the other limit, if its carbon can also become graphite with no barrier, which may be too easy, the precursor alone first goes on depositing at 250 °C in rev-vdW-DF2. Only bare C atoms and chains become graphite, so any other fragments can jam the face, and delay that by over 100 K.", "rev-vdW-DF2": 0.0, "r²SCAN+rVV10": 0.0, "optB88-vdW": 0.0, "RPBE": 0.0}, {"member": "Ru(Me-amd)2(CO)2", "note": "With shared crowding, 25 K. As the precursor lands, a ligand already lets go of much of its hold on the metal, so its binding includes that, and its first barriers aren't those of the whole molecule. Whether a search finds such a form is partly chance, and can make similar precursors' binding differ by over 2 eV. The precursor's carbon has no sink in the model's main runs, so any that stays shuts the face, and limits the growth by assumption. A lack of deposition by the precursor alone, or a window's upper end, is therefore no sign that it's stable. In the other limit, if its carbon can also become graphite with no barrier, which may be too easy, the precursor alone first goes on depositing at 175 °C in rev-vdW-DF2. Only bare C atoms and chains become graphite, so any other fragments can jam the face, and delay that by over 100 K.", "rev-vdW-DF2": 0.0, "r²SCAN+rVV10": 0.0, "optB88-vdW": 0.0, "RPBE": 0.0}, {"member": "Ru(MeCp)2", "note": "The precursor's carbon has no sink in the model's main runs, so any that stays shuts the face, and limits the growth by assumption. A lack of deposition by the precursor alone, or a window's upper end, is therefore no sign that it's stable. In the other limit, if its carbon can also become graphite with no barrier, which may be too easy, the precursor alone first goes on depositing at 375 °C in rev-vdW-DF2. Only bare C atoms and chains become graphite, so any other fragments can jam the face, and delay that by over 100 K.", "rev-vdW-DF2": 0.0, "r²SCAN+rVV10": 0.0, "optB88-vdW": 0.0, "RPBE": 0.0}, {"member": "Ru(PF3)5", "rev-vdW-DF2": 0.0, "r²SCAN+rVV10": 0.0, "optB88-vdW": 0.0, "RPBE": 0.0}, {"member": "Ru(PhEt)(chd)", "note": "The precursor's carbon has no sink in the model's main runs, so any that stays shuts the face, and limits the growth by assumption. A lack of deposition by the precursor alone, or a window's upper end, is therefore no sign that it's stable. In the other limit, if its carbon can also become graphite with no barrier, which may be too easy, the precursor alone first goes on depositing at 225 °C in rev-vdW-DF2. Only bare C atoms and chains become graphite, so any other fragments can jam the face, and delay that by over 100 K. At 400 °C in rev-vdW-DF2; 350 °C in optB88-vdW, where no growth is given, Ru starts to deposit within 200 more cycles, though perhaps not as the pure film. A functional was run so long at one temperature at most, so growth may start late at others too.", "rev-vdW-DF2": 0.0, "r²SCAN+rVV10": 0.0, "optB88-vdW": 0.0, "RPBE": 0.0}, {"member": "Ru(acac)2(CO)2", "note": "The precursor's carbon has no sink in the model's main runs, so any that stays shuts the face, and limits the growth by assumption. A lack of deposition by the precursor alone, or a window's upper end, is therefore no sign that it's stable. In the other limit, if its carbon can also become graphite with no barrier, which may be too easy, the precursor alone first goes on depositing at 175 °C in rev-vdW-DF2. Only bare C atoms and chains become graphite, so any other fragments can jam the face, and delay that by over 100 K.", "rev-vdW-DF2": 0.0, "r²SCAN+rVV10": 0.0, "optB88-vdW": 0.0, "RPBE": 0.0}, {"member": "Ru(acac)3", "note": "The precursor's carbon has no sink in the model's main runs, so any that stays shuts the face, and limits the growth by assumption. A lack of deposition by the precursor alone, or a window's upper end, is therefore no sign that it's stable. In the other limit, if its carbon can also become graphite with no barrier, which may be too easy, the precursor alone first goes on depositing at 175 °C in rev-vdW-DF2. Only bare C atoms and chains become graphite, so any other fragments can jam the face, and delay that by over 100 K.", "rev-vdW-DF2": 0.0, "r²SCAN+rVV10": 0.0, "optB88-vdW": 0.0, "RPBE": 0.0}, {"member": "Ru(chd)(CO)3", "note": "The precursor's carbon has no sink in the model's main runs, so any that stays shuts the face, and limits the growth by assumption. A lack of deposition by the precursor alone, or a window's upper end, is therefore no sign that it's stable. In the other limit, if its carbon can also become graphite with no barrier, which may be too easy, the precursor alone first goes on depositing at 100 °C in rev-vdW-DF2. Only bare C atoms and chains become graphite, so any other fragments can jam the face, and delay that by over 100 K.", "rev-vdW-DF2": 0.0, "r²SCAN+rVV10": 0.0, "optB88-vdW": 0.0, "RPBE": 0.0}, {"member": "Ru(cod)(CO)3", "note": "The precursor's carbon has no sink in the model's main runs, so any that stays shuts the face, and limits the growth by assumption. A lack of deposition by the precursor alone, or a window's upper end, is therefore no sign that it's stable. In the other limit, if its carbon can also become graphite with no barrier, which may be too easy, the precursor alone first goes on depositing at 325 °C in rev-vdW-DF2. Only bare C atoms and chains become graphite, so any other fragments can jam the face, and delay that by over 100 K.", "rev-vdW-DF2": 0.0, "r²SCAN+rVV10": 0.0, "optB88-vdW": 0.0, "RPBE": 0.0}, {"member": "Ru(cymene)(chd)", "note": "The precursor's carbon has no sink in the model's main runs, so any that stays shuts the face, and limits the growth by assumption. A lack of deposition by the precursor alone, or a window's upper end, is therefore no sign that it's stable. In the other limit, if its carbon can also become graphite with no barrier, which may be too easy, the precursor alone first goes on depositing at 250 °C in rev-vdW-DF2. Only bare C atoms and chains become graphite, so any other fragments can jam the face, and delay that by over 100 K.", "rev-vdW-DF2": 0.0, "r²SCAN+rVV10": 0.0, "optB88-vdW": 0.0, "RPBE": 0.0}, {"member": "Ru(cymene)(tmm)", "note": "The precursor's carbon has no sink in the model's main runs, so any that stays shuts the face, and limits the growth by assumption. A lack of deposition by the precursor alone, or a window's upper end, is therefore no sign that it's stable. In the other limit, if its carbon can also become graphite with no barrier, which may be too easy, the precursor alone first goes on depositing at 250 °C in rev-vdW-DF2. Only bare C atoms and chains become graphite, so any other fragments can jam the face, and delay that by over 100 K.", "rev-vdW-DF2": 0.0, "r²SCAN+rVV10": 0.0, "optB88-vdW": 0.0, "RPBE": 0.0}, {"member": "Ru(dmbd)(CO)3", "note": "The precursor's carbon has no sink in the model's main runs, so any that stays shuts the face, and limits the growth by assumption. A lack of deposition by the precursor alone, or a window's upper end, is therefore no sign that it's stable. In the other limit, if its carbon can also become graphite with no barrier, which may be too easy, the precursor alone first goes on depositing at 275 °C in rev-vdW-DF2. Only bare C atoms and chains become graphite, so any other fragments can jam the face, and delay that by over 100 K.", "rev-vdW-DF2": 0.0, "r²SCAN+rVV10": 0.0, "optB88-vdW": 0.0, "RPBE": 0.0}, {"member": "Ru(dmpd)2", "note": "The precursor's carbon has no sink in the model's main runs, so any that stays shuts the face, and limits the growth by assumption. A lack of deposition by the precursor alone, or a window's upper end, is therefore no sign that it's stable. In the other limit, if its carbon can also become graphite with no barrier, which may be too easy, the precursor alone first goes on depositing at 200 °C in rev-vdW-DF2. Only bare C atoms and chains become graphite, so any other fragments can jam the face, and delay that by over 100 K.", "rev-vdW-DF2": 0.0, "r²SCAN+rVV10": 0.0, "optB88-vdW": 0.0, "RPBE": 0.0}, {"member": "Ru(hfac)2(CO)2", "note": "The precursor's carbon has no sink in the model's main runs, so any that stays shuts the face, and limits the growth by assumption. A lack of deposition by the precursor alone, or a window's upper end, is therefore no sign that it's stable. In the other limit, if its carbon can also become graphite with no barrier, which may be too easy, the precursor alone still stops up to 650 °C in rev-vdW-DF2. Other residues, or fragments that don't reach bare C, can still shut the face, so that is no sign of stability either.", "rev-vdW-DF2": 0.0, "r²SCAN+rVV10": 0.0, "optB88-vdW": 0.0, "RPBE": 0.0}, {"member": "Ru(tmm)(CO)3", "note": "The precursor's carbon has no sink in the model's main runs, so any that stays shuts the face, and limits the growth by assumption. A lack of deposition by the precursor alone, or a window's upper end, is therefore no sign that it's stable. In the other limit, if its carbon can also become graphite with no barrier, which may be too easy, the precursor alone first goes on depositing at 300 °C in rev-vdW-DF2. Only bare C atoms and chains become graphite, so any other fragments can jam the face, and delay that by over 100 K. At 225 °C in optB88-vdW the cycles don't settle, but swing, and their mean is given. Such swings need the model's uniform layer, and may not be real.", "rev-vdW-DF2": 0.0, "r²SCAN+rVV10": 0.0, "optB88-vdW": 0.0, "RPBE": 0.0}, {"member": "Ru3(CO)12", "note": "The precursor's carbon has no sink in the model's main runs, so any that stays shuts the face, and limits the growth by assumption. A lack of deposition by the precursor alone, or a window's upper end, is therefore no sign that it's stable. In the other limit, if its carbon can also become graphite with no barrier, which may be too easy, the precursor alone first goes on depositing at 100 °C in rev-vdW-DF2. Only bare C atoms and chains become graphite, so any other fragments can jam the face, and delay that by over 100 K.", "rev-vdW-DF2": 0.0, "r²SCAN+rVV10": 0.0, "optB88-vdW": 0.0, "RPBE": 0.0}, {"member": "RuCl4", "note": "RuCl3 (which is assumed to be as volatile as RuI3) leaves as fast as its vapour pressure in the model allows at 400 to 600 °C in rev-vdW-DF2; 350 to 600 °C in r²SCAN+rVV10; 425 to 625 °C in optB88-vdW. That rate is an upper bound, and the pressure can be several powers of ten off, so any etching, onset or end of growth there is unsure. Each functional takes free RuCl4 at its own lowest spin, with 0 unpaired electrons in rev-vdW-DF2, but 4 in r²SCAN+rVV10. On the face they all began from rev-vdW-DF2's spin, so one that favours another may bind it too weakly, by up to several tenths of an eV.", "rev-vdW-DF2": 0.0, "r²SCAN+rVV10": 0.0, "optB88-vdW": 0.0, "RPBE": 0.0}, {"member": "RuCp2", "note": "The precursor's carbon has no sink in the model's main runs, so any that stays shuts the face, and limits the growth by assumption. A lack of deposition by the precursor alone, or a window's upper end, is therefore no sign that it's stable. In the other limit, if its carbon can also become graphite with no barrier, which may be too easy, the precursor alone first goes on depositing at 375 °C in rev-vdW-DF2. Only bare C atoms and chains become graphite, so any other fragments can jam the face, and delay that by over 100 K.", "rev-vdW-DF2": 0.0, "r²SCAN+rVV10": 0.0, "optB88-vdW": 0.0, "RPBE": 0.0}, {"member": "RuF5", "note": "RuF4 (which is assumed to be as volatile as RhF4) leaves as fast as its vapour pressure in the model allows at 150 to 200 °C in optB88-vdW. That rate is an upper bound, and the pressure can be several powers of ten off, so any etching, onset or end of growth there is unsure. ", "rev-vdW-DF2": 0.0, "r²SCAN+rVV10": 0.0, "optB88-vdW": 0.0, "RPBE": 0.0}, {"member": "RuH2(PF3)4", "rev-vdW-DF2": 0.0, "r²SCAN+rVV10": 0.0, "optB88-vdW": 0.0, "RPBE": 0.0}, {"member": "RuO4", "note": "RuO3 leaves as fast as its vapour pressure in the model allows at 425 to 650 °C in rev-vdW-DF2; 625 to 650 °C in r²SCAN+rVV10; 450 to 650 °C in optB88-vdW. That rate is an upper bound, and the pressure can be several powers of ten off, so any etching, onset or end of growth there is unsure. Up to 400 °C the film is etched as RuO3 in only some functionals (375 to 400 °C in RPBE), so that may be their error. At 375 °C that gas's vapour pressure is about 1e-7 Pa in rev-vdW-DF2, 1e-12 Pa in r²SCAN+rVV10, 1e-7 Pa in optB88-vdW and 1e4 Pa in RPBE.", "rev-vdW-DF2": 0.0, "r²SCAN+rVV10": 0.0, "optB88-vdW": 0.0, "RPBE": 0.0}, {"member": "RuOF4", "note": "RuF4 (which is assumed to be as volatile as RhF4) leaves as fast as its vapour pressure in the model allows at 100 °C in rev-vdW-DF2; 150 to 175 °C in r²SCAN+rVV10. That rate is an upper bound, and the pressure can be several powers of ten off, so any etching, onset or end of growth there is unsure. Up to 400 °C the film is etched as RuOF3 (which is assumed to be as volatile as MoOF3) in only some functionals (350 to 400 °C in RPBE), so that may be their error.", "rev-vdW-DF2": 0.0, "r²SCAN+rVV10": 0.0, "optB88-vdW": 0.0, "RPBE": 0.0}, {"member": "[RuCl2(CO)3]2", "note": "The precursor's carbon has no sink in the model's main runs, so any that stays shuts the face, and limits the growth by assumption. A lack of deposition by the precursor alone, or a window's upper end, is therefore no sign that it's stable. In the other limit, if its carbon can also become graphite with no barrier, which may be too easy, the precursor alone first goes on depositing at 300 °C in rev-vdW-DF2. Only bare C atoms and chains become graphite, so any other fragments can jam the face, and delay that by over 100 K. RuCl3 (which is assumed to be as volatile as RuI3) leaves as fast as its vapour pressure in the model allows at 425 to 475 °C in rev-vdW-DF2; 375 to 550 °C in r²SCAN+rVV10; 425 to 525 °C in optB88-vdW. That rate is an upper bound, and the pressure can be several powers of ten off, so any etching, onset or end of growth there is unsure.", "rev-vdW-DF2": 0.0, "r²SCAN+rVV10": 0.0, "optB88-vdW": 0.0, "RPBE": 0.0}]}]}